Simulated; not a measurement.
{"series": "Reactions with CH3 in the gas: abstraction, at a precursor's C–H", "what_changes": "the precursor, which may be a fragment of one or the product of its earlier exchanges, and may never have been made", "about": "These values are gathered from the members' own records, and the series may have further members that aren't given here. A pair of members is compared in the methods that have both. The methods disagree on it if two put it in opposite orders, each by more than any stated margin, and it's otherwise too close to tell if one is within that margin. Signs are counted likewise. A percentage is null where the mean size is within the margin. Agreement between methods doesn't show that they're right.", "quantities": [{"quantity": "the reaction's enthalpy at 298 K, in kJ/mol", "methods_and_checks": ["Single points in def2-TZVPD in PySCF, on ωB97X-D3(BJ) structures (or in a few cases ωB97X-V's) that the learned potential OrbMol-v2 proposed, with harmonic thermal terms. Each is one reaction of free molecules in the gas, which was listed by rule, and the pair may react faster in another way. Against measurements on small molecules, ωB97M-V missed three of our five marks. Its reaction enthalpies are off by 7 kJ/mol on average (8%) in 27 cases with no transition metal, which passed, and by 20 (24%) in 14 with one, which missed. Its 16 rates of abstraction are off threefold on average, which passed. Its 12 other rates are off twentyfold, and their changes between like cases by 106%, which missed. The worst are its only two of transition metals: Ti(NMe2)4 with NH3 is ten million times too slow, for no known reason, and Fe(CO)4 with H2, which changes spin, 20,000 times too fast. Its 20 activation energies are off by 7 kJ/mol (42%), which missed. In that order CCSD(T), which lacks that Ti case, is off by 6%, 16%, elevenfold, eightfold and 21%. Four more cases have no calculated rate. Nearly all the rates are of silanes and germanes, and none is of Mo, W, Ru, Rh or Ir, nor of an exchange between centres, a silylation, an addition to an oxo or a transfer of O."], "members": [{"member": "Al(C2H5)3 + CH3 → Al(C2H4)(C2H5)2 + CH4", "ωB97M-V": -79.0, "PW6B95-D3(BJ)": -91.1, "PBE0-D3(BJ)": -82.3, "r²SCAN-D4": -80.1}, {"member": "Al(C2H5)3 + CH3 → Al(CH3CH)(C2H5)2 + CH4", "ωB97M-V": -52.9, "PW6B95-D3(BJ)": -57.8, "PBE0-D3(BJ)": -53.6, "r²SCAN-D4": -53.3}, {"member": "Al(CH3)2Cl + CH3 → Al(CH2)(CH3)Cl + CH4", "ωB97M-V": -24.9, "PW6B95-D3(BJ)": -26.9, "PBE0-D3(BJ)": -24.0, "r²SCAN-D4": -23.0}, {"member": "Al(CH3)3 + CH3 → Al(CH2)(CH3)2 + CH4", "ωB97M-V": -28.1, "PW6B95-D3(BJ)": -30.2, "PBE0-D3(BJ)": -27.2, "r²SCAN-D4": -25.9}, {"member": "Al(CH3CH(CH3)O)(CH3)2 + CH3 → Al(CH3C(CH3)O)(CH3)2 + CH4", "ωB97M-V": -53.1, "PW6B95-D3(BJ)": -63.4, "PBE0-D3(BJ)": -59.4, "r²SCAN-D4": -57.0}, {"member": "Al(CH3CH(CH3)O)(CH3)2 + CH3 → Al(CH3CH(CH2)O)(CH3)2 + CH4", "ωB97M-V": -10.0, "PW6B95-D3(BJ)": -13.9, "PBE0-D3(BJ)": -12.0, "r²SCAN-D4": -11.4}, {"member": "Al(CH3CH(CH3)O)(CH3)2 + CH3 → Al(CH3CH(CH3)O)(CH2)(CH3) + CH4", "ωB97M-V": -24.3, "PW6B95-D3(BJ)": -26.6, "PBE0-D3(BJ)": -23.6, "r²SCAN-D4": -22.6}, {"member": "Al(N(CH3)2)3 + CH3 → Al(CH3NCH2)(N(CH3)2)2 + CH4", "ωB97M-V": -61.9, "PW6B95-D3(BJ)": -67.7, "PBE0-D3(BJ)": -62.1, "r²SCAN-D4": -59.3}, {"member": "AlH(CH3)2 + CH3 → AlH(CH2)(CH3) + CH4", "ωB97M-V": -28.3, "PW6B95-D3(BJ)": -30.4, "PBE0-D3(BJ)": -27.3, "r²SCAN-D4": -26.0}, {"member": "B(CH3)3 + CH3 → B(CH2)(CH3)2 + CH4", "ωB97M-V": -38.0, "PW6B95-D3(BJ)": -40.6, "PBE0-D3(BJ)": -36.7, "r²SCAN-D4": -33.8}, {"member": "Co(EtCp)2 + CH3 → Co(cyclo[C(CH2CH2)CHCHCHCH])(EtCp) + CH4 (EtCp is ethylcyclopentadienyl, C7H9) (Co(cyclo[C(CH2CH2)CHCHCHCH])(EtCp) as a triplet)", "note": "Its own record has doubts.", "ωB97M-V": -17.0, "PW6B95-D3(BJ)": -20.3, "PBE0-D3(BJ)": -19.1, "r²SCAN-D4": -19.4}, {"member": "Co(EtCp)2 + CH3 → Co(cyclo[C(CHCH3)CHCHCHCH])(EtCp) + CH4 (EtCp is ethylcyclopentadienyl, C7H9) (Co(cyclo[C(CHCH3)CHCHCHCH])(EtCp) as a triplet)", "ωB97M-V": -76.8, "PW6B95-D3(BJ)": -80.3, "PBE0-D3(BJ)": -85.1, "r²SCAN-D4": -69.9}, {"member": "Co(Me-amd)2 + CH3 → Co(CH3NC(CH2)NCH3)(Me-amd) + CH4 (Me-amd is N,N'-dimethylacetamidinate, C4H9N2) (Co(Me-amd)2 as a quartet) (Co(CH3NC(CH2)NCH3)(Me-amd) as a quintet)", "note": "Its own record has doubts.", "ωB97M-V": -29.2, "PW6B95-D3(BJ)": -35.1, "PBE0-D3(BJ)": -31.7, "r²SCAN-D4": -33.2}, {"member": "Co(Me-amd)2 + CH3 → Co(CH3NC(CH3)NCH2)(Me-amd) + CH4 (Me-amd is N,N'-dimethylacetamidinate, C4H9N2) (Co(Me-amd)2 as a quartet) (Co(CH3NC(CH3)NCH2)(Me-amd) as a triplet)", "note": "Its own record has doubts.", "ωB97M-V": -85.5, "PW6B95-D3(BJ)": -96.7, "PBE0-D3(BJ)": -83.8, "r²SCAN-D4": -107.7}, {"member": "Co(acac)2 + CH3 → Co(CH3C(O)CHC(CH2)O)(acac) + CH4 (acac is acetylacetonate, C5H7O2) (Co(acac)2 as a quartet) (Co(CH3C(O)CHC(CH2)O)(acac) as a quintet)", "ωB97M-V": -44.7, "PW6B95-D3(BJ)": -53.5, "PBE0-D3(BJ)": -48.9, "r²SCAN-D4": -52.9}, {"member": "Co(acac)3 + CH3 → Co(CH3C(O)CHC(CH2)O)(acac)2 + CH4 (acac is acetylacetonate, C5H7O2)", "ωB97M-V": -40.9, "PW6B95-D3(BJ)": -48.6, "PBE0-D3(BJ)": -44.2, "r²SCAN-D4": -46.5}, {"member": "Co(iPr-amd)2 + CH3 → Co(CH3CH(CH3)NC(CH2)NCH(CH3)CH3)(iPr-amd) + CH4 (iPr-amd is N,N'-diisopropylacetamidinate, C8H17N2) (Co(iPr-amd)2 as a quartet) (Co(CH3CH(CH3)NC(CH2)NCH(CH3)CH3)(iPr-amd) as a quintet)", "ωB97M-V": -29.6, "PW6B95-D3(BJ)": -35.9, "PBE0-D3(BJ)": -32.4, "r²SCAN-D4": -33.9}, {"member": "Co(iPr-amd)2 + CH3 → Co(CH3CH(CH3)NC(CH3)NC(CH3)CH3)(iPr-amd) + CH4 (iPr-amd is N,N'-diisopropylacetamidinate, C8H17N2) (Co(iPr-amd)2 as a quartet) (Co(CH3CH(CH3)NC(CH3)NC(CH3)CH3)(iPr-amd) as a triplet)", "note": "Its own record has doubts.", "ωB97M-V": -95.0, "PW6B95-D3(BJ)": -109.1, "PBE0-D3(BJ)": -96.1, "r²SCAN-D4": -122.2}, {"member": "Co(tmeda)Cl2 + CH3 → Co(CH3N(CH2)CH2CH2N(CH3)CH3)Cl2 + CH4 (tmeda is tetramethylethylenediamine, C6H16N2) (Co(tmeda)Cl2 as a quartet) (Co(CH3N(CH2)CH2CH2N(CH3)CH3)Cl2 as a triplet)", "note": "Its own record has doubts.", "ωB97M-V": -73.9, "PW6B95-D3(BJ)": -90.3, "PBE0-D3(BJ)": -78.5, "r²SCAN-D4": -108.2}, {"member": "Co(tmeda)Cl2 + CH3 → Co(CH3N(CH3)CH2CHN(CH3)CH3)Cl2 + CH4 (tmeda is tetramethylethylenediamine, C6H16N2) (Co(tmeda)Cl2 as a quartet) (Co(CH3N(CH3)CH2CHN(CH3)CH3)Cl2 as a triplet)", "note": "Its own record has doubts.", "ωB97M-V": -42.6, "PW6B95-D3(BJ)": -66.5, "PBE0-D3(BJ)": -53.9, "r²SCAN-D4": -68.3}, {"member": "Cu(Me-amd) + CH3 → Cu(CH3NC(CH2)NCH3) + CH4 (Me-amd is N,N'-dimethylacetamidinate, C4H9N2)", "ωB97M-V": -34.1, "PW6B95-D3(BJ)": -40.9, "PBE0-D3(BJ)": -37.6, "r²SCAN-D4": -41.8}, {"member": "Cu(Me-amd) + CH3 → Cu(CH3NC(CH3)NCH2) + CH4 (Me-amd is N,N'-dimethylacetamidinate, C4H9N2)", "note": "Its own record has doubts.", "ωB97M-V": -103.7, "PW6B95-D3(BJ)": -118.3, "PBE0-D3(BJ)": -114.8, "r²SCAN-D4": -130.7}, {"member": "Cu(P(CH3)3)(acac) + CH3 → Cu(CH3C(O)CHC(CH2)O)(P(CH3)3) + CH4 (acac is acetylacetonate, C5H7O2)", "ωB97M-V": -42.5, "PW6B95-D3(BJ)": -51.0, "PBE0-D3(BJ)": -46.4, "r²SCAN-D4": -48.5}, {"member": "Cu(P(CH3)3)(acac) + CH3 → Cu(P(CH2)(CH3)2)(acac) + CH4 (acac is acetylacetonate, C5H7O2)", "ωB97M-V": -21.0, "PW6B95-D3(BJ)": -36.0, "PBE0-D3(BJ)": -27.7, "r²SCAN-D4": -32.3}, {"member": "Cu(P(CH3)3)Cp + CH3 → Cu(P(CH2)(CH3)2)Cp + CH4 (Cp is cyclopentadienyl, C5H5)", "ωB97M-V": -17.1, "PW6B95-D3(BJ)": -25.8, "PBE0-D3(BJ)": -21.7, "r²SCAN-D4": -24.3}, {"member": "Cu(acac)2 + CH3 → Cu(CH3C(O)CHC(CH2)O)(acac) + CH4 (acac is acetylacetonate, C5H7O2) (Cu(CH3C(O)CHC(CH2)O)(acac) as a triplet)", "ωB97M-V": -42.8, "PW6B95-D3(BJ)": -51.1, "PBE0-D3(BJ)": -46.0, "r²SCAN-D4": -47.6}, {"member": "Cu(dmap)2 + CH3 → Cu(CH3N(CH2)CH2CH(CH3)O)(dmap) + CH4 (dmap is 1-dimethylamino-2-propoxide, C5H12NO)", "note": "Its own record has doubts.", "ωB97M-V": -105.4, "PW6B95-D3(BJ)": -123.8, "PBE0-D3(BJ)": -118.7, "r²SCAN-D4": -146.9}, {"member": "Cu(dmap)2 + CH3 → Cu(CH3N(CH3)CH2C(CH3)O)(dmap) + CH4 (dmap is 1-dimethylamino-2-propoxide, C5H12NO)", "note": "Its own record has doubts.", "ωB97M-V": -168.1, "PW6B95-D3(BJ)": -165.0, "PBE0-D3(BJ)": -141.8, "r²SCAN-D4": -120.9}, {"member": "Cu(dmap)2 + CH3 → Cu(CH3N(CH3)CH2CH(CH2)O)(dmap) + CH4 (dmap is 1-dimethylamino-2-propoxide, C5H12NO)", "note": "Its own record has doubts.", "ωB97M-V": -19.0, "PW6B95-D3(BJ)": -29.9, "PBE0-D3(BJ)": -24.3, "r²SCAN-D4": -46.4}, {"member": "Cu(dmap)2 + CH3 → Cu(CH3N(CH3)CHCH(CH3)O)(dmap) + CH4 (dmap is 1-dimethylamino-2-propoxide, C5H12NO)", "ωB97M-V": -79.1, "PW6B95-D3(BJ)": -97.2, "PBE0-D3(BJ)": -88.1, "r²SCAN-D4": -112.1}, {"member": "Cu(hfac)(cod) + CH3 → Cu(cyclo[CH2CH2CHCHCH2CHCHCH])(hfac) + CH4 (cod is 1,5-cyclooctadiene, C8H12) (hfac is hexafluoroacetylacetonate, C5HO2F6)", "ωB97M-V": -77.1, "PW6B95-D3(BJ)": -89.6, "PBE0-D3(BJ)": -81.9, "r²SCAN-D4": -82.3}, {"member": "Cu(hfac)(vtms) + CH3 → Cu(Si(CH2)(CH3)2(CHCH2))(hfac) + CH4 (vtms is vinyltrimethylsilane, SiC5H12) (hfac is hexafluoroacetylacetonate, C5HO2F6)", "ωB97M-V": -14.7, "PW6B95-D3(BJ)": -23.3, "PBE0-D3(BJ)": -13.6, "r²SCAN-D4": -7.3}, {"member": "Cu(iPr-amd) + CH3 → Cu(CH3CH(CH3)NC(CH2)NCH(CH3)CH3) + CH4 (iPr-amd is N,N'-diisopropylacetamidinate, C8H17N2)", "ωB97M-V": -34.4, "PW6B95-D3(BJ)": -41.5, "PBE0-D3(BJ)": -38.1, "r²SCAN-D4": -42.6}, {"member": "Cu(iPr-amd) + CH3 → Cu(CH3CH(CH3)NC(CH3)NC(CH3)CH3) + CH4 (iPr-amd is N,N'-diisopropylacetamidinate, C8H17N2)", "note": "Its own record has doubts.", "ωB97M-V": -95.7, "PW6B95-D3(BJ)": -113.4, "PBE0-D3(BJ)": -109.9, "r²SCAN-D4": -128.3}, {"member": "Ga(C2H5)3 + CH3 → Ga(C2H4)(C2H5)2 + CH4", "ωB97M-V": -66.6, "PW6B95-D3(BJ)": -77.2, "PBE0-D3(BJ)": -67.1, "r²SCAN-D4": -65.9}, {"member": "Ga(C2H5)3 + CH3 → Ga(CH3CH)(C2H5)2 + CH4", "ωB97M-V": -47.7, "PW6B95-D3(BJ)": -52.5, "PBE0-D3(BJ)": -48.6, "r²SCAN-D4": -48.6}, {"member": "Ga(CH3)3 + CH3 → Ga(CH2)(CH3)2 + CH4", "ωB97M-V": -23.6, "PW6B95-D3(BJ)": -25.5, "PBE0-D3(BJ)": -23.0, "r²SCAN-D4": -22.2}, {"member": "Hf(CH3O)4 + CH3 → Hf(CH3O)3(HCHO) + CH4", "ωB97M-V": -46.5, "PW6B95-D3(BJ)": -51.7, "PBE0-D3(BJ)": -48.3, "r²SCAN-D4": -47.0}, {"member": "Hf(N(CH3)2)3Cp + CH3 → Hf(CH3NCH2)(N(CH3)2)2Cp + CH4 (Cp is cyclopentadienyl, C5H5)", "ωB97M-V": -72.5, "PW6B95-D3(BJ)": -80.5, "PBE0-D3(BJ)": -70.4, "r²SCAN-D4": -68.4}, {"member": "Hf(N(CH3)2)4 + CH3 → Hf(CH3NCH2)(N(CH3)2)3 + CH4", "ωB97M-V": -67.3, "PW6B95-D3(BJ)": -74.3, "PBE0-D3(BJ)": -67.1, "r²SCAN-D4": -65.2}, {"member": "In(CH3)3 + CH3 → In(CH2)(CH3)2 + CH4", "ωB97M-V": -19.9, "PW6B95-D3(BJ)": -21.5, "PBE0-D3(BJ)": -19.2, "r²SCAN-D4": -18.4}, {"member": "Ir(EtCp)(CO)2 + CH3 → Ir(cyclo[C(CH2CH2)CHCHCHCH])(CO)2 + CH4 (EtCp is ethylcyclopentadienyl, C7H9)", "ωB97M-V": -15.1, "PW6B95-D3(BJ)": -18.0, "PBE0-D3(BJ)": -16.8, "r²SCAN-D4": -17.0}, {"member": "Ir(EtCp)(CO)2 + CH3 → Ir(cyclo[C(CHCH3)CHCHCHCH])(CO)2 + CH4 (EtCp is ethylcyclopentadienyl, C7H9)", "ωB97M-V": -66.1, "PW6B95-D3(BJ)": -79.3, "PBE0-D3(BJ)": -72.9, "r²SCAN-D4": -75.0}, {"member": "Ir(EtCp)(chd) + CH3 → Ir(cyclo[C(CH2CH2)CHCHCHCH])(chd) + CH4 (EtCp is ethylcyclopentadienyl, C7H9) (chd is 1,3-cyclohexadiene, C6H8)", "ωB97M-V": -15.9, "PW6B95-D3(BJ)": -19.1, "PBE0-D3(BJ)": -17.9, "r²SCAN-D4": -18.2}, {"member": "Ir(EtCp)(chd) + CH3 → Ir(cyclo[C(CHCH3)CHCHCHCH])(chd) + CH4 (EtCp is ethylcyclopentadienyl, C7H9) (chd is 1,3-cyclohexadiene, C6H8)", "ωB97M-V": -59.9, "PW6B95-D3(BJ)": -71.9, "PBE0-D3(BJ)": -67.4, "r²SCAN-D4": -70.7}, {"member": "Ir(EtCp)(chd) + CH3 → Ir(cyclo[CH2CHCHCHCHCH])(EtCp) + CH4 (EtCp is ethylcyclopentadienyl, C7H9) (chd is 1,3-cyclohexadiene, C6H8)", "ωB97M-V": -61.7, "PW6B95-D3(BJ)": -72.4, "PBE0-D3(BJ)": -65.1, "r²SCAN-D4": -66.8}, {"member": "Ir(EtCp)(cod) + CH3 → Ir(cyclo[C(CH2CH2)CHCHCHCH])(cod) + CH4 (EtCp is ethylcyclopentadienyl, C7H9) (cod is 1,5-cyclooctadiene, C8H12)", "ωB97M-V": -15.3, "PW6B95-D3(BJ)": -18.6, "PBE0-D3(BJ)": -17.4, "r²SCAN-D4": -17.6}, {"member": "Ir(EtCp)(cod) + CH3 → Ir(cyclo[C(CHCH3)CHCHCHCH])(cod) + CH4 (EtCp is ethylcyclopentadienyl, C7H9) (cod is 1,5-cyclooctadiene, C8H12)", "ωB97M-V": -62.1, "PW6B95-D3(BJ)": -73.8, "PBE0-D3(BJ)": -69.2, "r²SCAN-D4": -72.3}, {"member": "Ir(EtCp)(cod) + CH3 → Ir(cyclo[CH2CH2CHCHCH2CHCHCH])(EtCp) + CH4 (EtCp is ethylcyclopentadienyl, C7H9) (cod is 1,5-cyclooctadiene, C8H12)", "ωB97M-V": -54.7, "PW6B95-D3(BJ)": -64.4, "PBE0-D3(BJ)": -58.6, "r²SCAN-D4": -60.1}, {"member": "Ir(Me-amd)(CO)2 + CH3 → Ir(CH3NC(CH2)NCH3)(CO)2 + CH4 (Me-amd is N,N'-dimethylacetamidinate, C4H9N2)", "ωB97M-V": -35.9, "PW6B95-D3(BJ)": -45.4, "PBE0-D3(BJ)": -41.1, "r²SCAN-D4": -45.2}, {"member": "Ir(Me-amd)(CO)2 + CH3 → Ir(CH3NC(CH3)NCH2)(CO)2 + CH4 (Me-amd is N,N'-dimethylacetamidinate, C4H9N2)", "ωB97M-V": -77.9, "PW6B95-D3(BJ)": -88.6, "PBE0-D3(BJ)": -81.6, "r²SCAN-D4": -80.6}, {"member": "Ir(MeCp)(chd) + CH3 → Ir(cyclo[C(CH2)CHCHCHCH])(chd) + CH4 (MeCp is methylcyclopentadienyl, C6H7) (chd is 1,3-cyclohexadiene, C6H8)", "ωB97M-V": -49.5, "PW6B95-D3(BJ)": -60.9, "PBE0-D3(BJ)": -54.7, "r²SCAN-D4": -57.8}, {"member": "Ir(MeCp)(chd) + CH3 → Ir(cyclo[CH2CHCHCHCHCH])(MeCp) + CH4 (MeCp is methylcyclopentadienyl, C6H7) (chd is 1,3-cyclohexadiene, C6H8)", "ωB97M-V": -62.5, "PW6B95-D3(BJ)": -73.3, "PBE0-D3(BJ)": -65.4, "r²SCAN-D4": -67.5}, {"member": "Ir(MeCp)(cod) + CH3 → Ir(cyclo[C(CH2)CHCHCHCH])(cod) + CH4 (MeCp is methylcyclopentadienyl, C6H7) (cod is 1,5-cyclooctadiene, C8H12)", "ωB97M-V": -52.0, "PW6B95-D3(BJ)": -63.5, "PBE0-D3(BJ)": -57.6, "r²SCAN-D4": -60.8}, {"member": "Ir(MeCp)(cod) + CH3 → Ir(cyclo[CH2CH2CHCHCH2CHCHCH])(MeCp) + CH4 (MeCp is methylcyclopentadienyl, C6H7) (cod is 1,5-cyclooctadiene, C8H12)", "ωB97M-V": -54.4, "PW6B95-D3(BJ)": -64.1, "PBE0-D3(BJ)": -58.3, "r²SCAN-D4": -59.6}, {"member": "Ir(acac)(CO)2 + CH3 → Ir(CH3C(O)CHC(CH2)O)(CO)2 + CH4 (acac is acetylacetonate, C5H7O2)", "ωB97M-V": -43.8, "PW6B95-D3(BJ)": -52.7, "PBE0-D3(BJ)": -47.6, "r²SCAN-D4": -49.4}, {"member": "Ir(acac)(cod) + CH3 → Ir(CH3C(O)CHC(CH2)O)(cod) + CH4 (acac is acetylacetonate, C5H7O2) (cod is 1,5-cyclooctadiene, C8H12)", "ωB97M-V": -44.1, "PW6B95-D3(BJ)": -53.3, "PBE0-D3(BJ)": -48.2, "r²SCAN-D4": -50.3}, {"member": "Ir(acac)(cod) + CH3 → Ir(cyclo[CH2CH2CHCHCH2CHCHCH])(acac) + CH4 (acac is acetylacetonate, C5H7O2) (cod is 1,5-cyclooctadiene, C8H12)", "ωB97M-V": -57.0, "PW6B95-D3(BJ)": -66.2, "PBE0-D3(BJ)": -59.4, "r²SCAN-D4": -60.6}, {"member": "Ir(acac)3 + CH3 → Ir(CH3C(O)CHC(CH2)O)(acac)2 + CH4 (acac is acetylacetonate, C5H7O2)", "ωB97M-V": -43.1, "PW6B95-D3(BJ)": -53.2, "PBE0-D3(BJ)": -48.8, "r²SCAN-D4": -53.3}, {"member": "Ir(cod)Cp + CH3 → Ir(cyclo[CH2CH2CHCHCH2CHCHCH])Cp + CH4 (cod is 1,5-cyclooctadiene, C8H12) (Cp is cyclopentadienyl, C5H5)", "ωB97M-V": -54.3, "PW6B95-D3(BJ)": -64.0, "PBE0-D3(BJ)": -58.1, "r²SCAN-D4": -59.5}, {"member": "Mo((CH3)3CN)2(N(CH3)2)2 + CH3 → Mo((CH3)3CN)2(CH3NCH2)(N(CH3)2) + CH4", "ωB97M-V": -70.8, "PW6B95-D3(BJ)": -79.7, "PBE0-D3(BJ)": -72.5, "r²SCAN-D4": -71.5}, {"member": "Mo((CH3)3CN)2(N(CH3)2)2 + CH3 → Mo(CH3C(CH2)(CH3)N)((CH3)3CN)(N(CH3)2)2 + CH4", "note": "Its own record has doubts.", "ωB97M-V": -8.6, "PW6B95-D3(BJ)": -13.5, "PBE0-D3(BJ)": -11.7, "r²SCAN-D4": -12.5}, {"member": "Mo((CH3)3CN)2Cl2 + CH3 → Mo(CH3C(CH2)(CH3)N)((CH3)3CN)Cl2 + CH4", "note": "Its own record has doubts.", "ωB97M-V": -10.1, "PW6B95-D3(BJ)": -13.9, "PBE0-D3(BJ)": -12.2, "r²SCAN-D4": -12.5}, {"member": "Mo(N(CH3)2)4 + CH3 → Mo(CH3NCH2)(N(CH3)2)3 + CH4", "note": "Its own record has doubts.", "ωB97M-V": -138.4, "PW6B95-D3(BJ)": -151.6, "PBE0-D3(BJ)": -145.0, "r²SCAN-D4": -152.6}, {"member": "Mo(PhEt)2 + CH3 → Mo(cyclo[C(CH2CH2)CHCHCHCHCH])(PhEt) + CH4 (PhEt is ethylbenzene, C8H10)", "ωB97M-V": -15.2, "PW6B95-D3(BJ)": -20.6, "PBE0-D3(BJ)": -17.0, "r²SCAN-D4": -16.9}, {"member": "Mo(PhEt)2 + CH3 → Mo(cyclo[C(CHCH3)CHCHCHCHCH])(PhEt) + CH4 (PhEt is ethylbenzene, C8H10)", "ωB97M-V": -69.9, "PW6B95-D3(BJ)": -82.0, "PBE0-D3(BJ)": -74.0, "r²SCAN-D4": -76.6}, {"member": "Mo(PhMe)2 + CH3 → Mo(cyclo[C(CH2)CHCHCHCHCH])(PhMe) + CH4 (PhMe is toluene, C7H8)", "ωB97M-V": -75.5, "PW6B95-D3(BJ)": -68.1, "PBE0-D3(BJ)": -70.9, "r²SCAN-D4": -70.8}, {"member": "Mo(acac)3 + CH3 → Mo(CH3C(O)CHC(CH2)O)(acac)2 + CH4 (acac is acetylacetonate, C5H7O2) (Mo(acac)3 as a quartet) (Mo(CH3C(O)CHC(CH2)O)(acac)2 as a triplet)", "note": "Its own record has doubts.", "ωB97M-V": -76.5, "PW6B95-D3(BJ)": -91.0, "PBE0-D3(BJ)": -74.6, "r²SCAN-D4": -80.8}, {"member": "MoH2(EtCp)2 + CH3 → MoH2(cyclo[C(CH2CH2)CHCHCHCH])(EtCp) + CH4 (EtCp is ethylcyclopentadienyl, C7H9)", "ωB97M-V": -14.1, "PW6B95-D3(BJ)": -18.3, "PBE0-D3(BJ)": -16.8, "r²SCAN-D4": -16.0}, {"member": "MoH2(EtCp)2 + CH3 → MoH2(cyclo[C(CHCH3)CHCHCHCH])(EtCp) + CH4 (EtCp is ethylcyclopentadienyl, C7H9)", "ωB97M-V": -62.9, "PW6B95-D3(BJ)": -76.5, "PBE0-D3(BJ)": -70.5, "r²SCAN-D4": -73.7}, {"member": "MoO2(acac)2 + CH3 → MoO2(CH3C(O)CHC(CH2)O)(acac) + CH4 (acac is acetylacetonate, C5H7O2)", "ωB97M-V": -50.2, "PW6B95-D3(BJ)": -57.8, "PBE0-D3(BJ)": -52.7, "r²SCAN-D4": -52.2}, {"member": "Nb((CH3)3CN)(N(CH3)2)3 + CH3 → Nb((CH3)3CN)(CH3NCH2)(N(CH3)2)2 + CH4", "ωB97M-V": -69.3, "PW6B95-D3(BJ)": -75.9, "PBE0-D3(BJ)": -69.7, "r²SCAN-D4": -67.5}, {"member": "Nb((CH3)3CN)(N(CH3)2)3 + CH3 → Nb(CH3C(CH2)(CH3)N)(N(CH3)2)3 + CH4", "ωB97M-V": -4.6, "PW6B95-D3(BJ)": -9.1, "PBE0-D3(BJ)": -8.9, "r²SCAN-D4": -10.3}, {"member": "Nb(CH3)3Cl2 + CH3 → Nb(CH2)(CH3)2Cl2 + CH4", "note": "Its own record has doubts.", "ωB97M-V": -33.6, "PW6B95-D3(BJ)": -39.6, "PBE0-D3(BJ)": -35.3, "r²SCAN-D4": -34.2}, {"member": "Nb(CH3O)5 + CH3 → Nb(CH3O)4(HCHO) + CH4", "ωB97M-V": -52.1, "PW6B95-D3(BJ)": -60.9, "PBE0-D3(BJ)": -56.5, "r²SCAN-D4": -56.3}, {"member": "Nb(N(CH3)2)5 + CH3 → Nb(CH3NCH2)(N(CH3)2)4 + CH4", "ωB97M-V": -129.3, "PW6B95-D3(BJ)": -118.8, "PBE0-D3(BJ)": -107.8, "r²SCAN-D4": -83.4}, {"member": "Ni(EtCp)2 + CH3 → Ni(cyclo[C(CH2CH2)CHCHCHCH])(EtCp) + CH4 (EtCp is ethylcyclopentadienyl, C7H9) (Ni(EtCp)2 as a triplet)", "note": "Its own record has doubts.", "ωB97M-V": -8.3, "PW6B95-D3(BJ)": -20.1, "PBE0-D3(BJ)": -20.2, "r²SCAN-D4": -50.7}, {"member": "Ni(EtCp)2 + CH3 → Ni(cyclo[C(CHCH3)CHCHCHCH])(EtCp) + CH4 (EtCp is ethylcyclopentadienyl, C7H9) (Ni(EtCp)2 as a triplet)", "note": "Its own record has doubts.", "ωB97M-V": -90.7, "PW6B95-D3(BJ)": -95.6, "PBE0-D3(BJ)": -93.3, "r²SCAN-D4": -102.6}, {"member": "Ni(Me-amd)2 + CH3 → Ni(CH3NC(CH2)NCH3)(Me-amd) + CH4 (Me-amd is N,N'-dimethylacetamidinate, C4H9N2)", "ωB97M-V": -31.1, "PW6B95-D3(BJ)": -41.6, "PBE0-D3(BJ)": -39.5, "r²SCAN-D4": -47.9}, {"member": "Ni(Me-amd)2 + CH3 → Ni(CH3NC(CH3)NCH2)(Me-amd) + CH4 (Me-amd is N,N'-dimethylacetamidinate, C4H9N2)", "note": "Its own record has doubts.", "ωB97M-V": -96.8, "PW6B95-D3(BJ)": -102.2, "PBE0-D3(BJ)": -91.9, "r²SCAN-D4": -87.7}, {"member": "Ni(acac)2 + CH3 → Ni(CH3C(O)CHC(CH2)O)(acac) + CH4 (acac is acetylacetonate, C5H7O2) (Ni(acac)2 as a triplet) (Ni(CH3C(O)CHC(CH2)O)(acac) as a quartet)", "note": "Its own record has doubts.", "ωB97M-V": -44.8, "PW6B95-D3(BJ)": -53.2, "PBE0-D3(BJ)": -48.2, "r²SCAN-D4": -50.5}, {"member": "Ni(dmap)2 + CH3 → Ni(CH3N(CH2)CH2CH(CH3)O)(dmap) + CH4 (dmap is 1-dimethylamino-2-propoxide, C5H12NO)", "note": "Its own record has doubts.", "ωB97M-V": -57.3, "PW6B95-D3(BJ)": -75.0, "PBE0-D3(BJ)": -78.8, "r²SCAN-D4": -86.6}, {"member": "Ni(dmap)2 + CH3 → Ni(CH3N(CH3)CH2C(CH3)O)(dmap) + CH4 (dmap is 1-dimethylamino-2-propoxide, C5H12NO)", "ωB97M-V": -101.2, "PW6B95-D3(BJ)": -110.5, "PBE0-D3(BJ)": -95.7, "r²SCAN-D4": -74.4}, {"member": "Ni(dmap)2 + CH3 → Ni(CH3N(CH3)CH2CH(CH2)O)(dmap) + CH4 (dmap is 1-dimethylamino-2-propoxide, C5H12NO)", "ωB97M-V": -10.7, "PW6B95-D3(BJ)": -14.7, "PBE0-D3(BJ)": -13.0, "r²SCAN-D4": -12.7}, {"member": "Ni(dmap)2 + CH3 → Ni(CH3N(CH3)CHCH(CH3)O)(dmap) + CH4 (dmap is 1-dimethylamino-2-propoxide, C5H12NO)", "note": "Its own record has doubts.", "ωB97M-V": -49.6, "PW6B95-D3(BJ)": -67.0, "PBE0-D3(BJ)": -67.7, "r²SCAN-D4": -77.9}, {"member": "Ni(iPr-dad)2 + CH3 → Ni(CH3CH(CH2)NCHCHNCH(CH3)CH3)(iPr-dad) + CH4 (iPr-dad is 1,4-diisopropyl-1,4-diazabutadiene, C8H16N2)", "note": "Its own record has doubts.", "ωB97M-V": -17.0, "PW6B95-D3(BJ)": -16.4, "PBE0-D3(BJ)": 2.3, "r²SCAN-D4": -5.8}, {"member": "Ni(tmeda)Cl2 + CH3 → Ni(CH3N(CH2)CH2CH2N(CH3)CH3)Cl2 + CH4 (tmeda is tetramethylethylenediamine, C6H16N2) (Ni(tmeda)Cl2 as a triplet)", "note": "Its own record has doubts.", "ωB97M-V": -83.5, "PW6B95-D3(BJ)": -104.3, "PBE0-D3(BJ)": -94.9, "r²SCAN-D4": -112.2}, {"member": "Ni(tmeda)Cl2 + CH3 → Ni(CH3N(CH3)CH2CHN(CH3)CH3)Cl2 + CH4 (tmeda is tetramethylethylenediamine, C6H16N2) (Ni(tmeda)Cl2 as a triplet)", "note": "Its own record has doubts.", "ωB97M-V": -63.6, "PW6B95-D3(BJ)": -90.0, "PBE0-D3(BJ)": -77.6, "r²SCAN-D4": -92.2}, {"member": "Pt(CH3)2(CO)2 + CH3 → Pt(CH2)(CH3)(CO)2 + CH4", "ωB97M-V": -30.0, "PW6B95-D3(BJ)": -34.7, "PBE0-D3(BJ)": -32.0, "r²SCAN-D4": -32.8}, {"member": "Pt(CH3)2(cod) + CH3 → Pt(CH2)(CH3)(cod) + CH4 (cod is 1,5-cyclooctadiene, C8H12)", "ωB97M-V": -33.8, "PW6B95-D3(BJ)": -38.5, "PBE0-D3(BJ)": -35.9, "r²SCAN-D4": -36.2}, {"member": "Pt(CH3)2(cod) + CH3 → Pt(cyclo[CH2CH2CHCHCH2CHCHCH])(CH3)2 + CH4 (cod is 1,5-cyclooctadiene, C8H12)", "ωB97M-V": -65.0, "PW6B95-D3(BJ)": -76.0, "PBE0-D3(BJ)": -68.0, "r²SCAN-D4": -69.3}, {"member": "Pt(CH3)3Cp + CH3 → Pt(CH2)(CH3)2Cp + CH4 (Cp is cyclopentadienyl, C5H5)", "ωB97M-V": -21.0, "PW6B95-D3(BJ)": -25.3, "PBE0-D3(BJ)": -23.6, "r²SCAN-D4": -24.5}, {"member": "Pt(MeCp)(CH3)3 + CH3 → Pt(MeCp)(CH2)(CH3)2 + CH4 (MeCp is methylcyclopentadienyl, C6H7)", "ωB97M-V": -21.4, "PW6B95-D3(BJ)": -25.9, "PBE0-D3(BJ)": -24.2, "r²SCAN-D4": -25.2}, {"member": "Pt(MeCp)(CH3)3 + CH3 → Pt(cyclo[C(CH2)CHCHCHCH])(CH3)3 + CH4 (MeCp is methylcyclopentadienyl, C6H7)", "ωB97M-V": -51.7, "PW6B95-D3(BJ)": -62.1, "PBE0-D3(BJ)": -56.4, "r²SCAN-D4": -59.2}, {"member": "Pt(acac)2 + CH3 → Pt(CH3C(O)CHC(CH2)O)(acac) + CH4 (acac is acetylacetonate, C5H7O2)", "ωB97M-V": -43.4, "PW6B95-D3(BJ)": -52.6, "PBE0-D3(BJ)": -48.1, "r²SCAN-D4": -51.3}, {"member": "Rh(C2H4)2(acac) + CH3 → Rh(CH3C(O)CHC(CH2)O)(C2H4)2 + CH4 (acac is acetylacetonate, C5H7O2)", "ωB97M-V": -42.9, "PW6B95-D3(BJ)": -51.6, "PBE0-D3(BJ)": -46.8, "r²SCAN-D4": -48.5}, {"member": "Rh(EtCp)(CO)2 + CH3 → Rh(cyclo[C(CH2CH2)CHCHCHCH])(CO)2 + CH4 (EtCp is ethylcyclopentadienyl, C7H9)", "ωB97M-V": -15.6, "PW6B95-D3(BJ)": -18.6, "PBE0-D3(BJ)": -17.3, "r²SCAN-D4": -17.4}, {"member": "Rh(EtCp)(CO)2 + CH3 → Rh(cyclo[C(CHCH3)CHCHCHCH])(CO)2 + CH4 (EtCp is ethylcyclopentadienyl, C7H9)", "ωB97M-V": -69.3, "PW6B95-D3(BJ)": -82.5, "PBE0-D3(BJ)": -76.1, "r²SCAN-D4": -78.2}, {"member": "Rh(EtCp)(chd) + CH3 → Rh(cyclo[C(CH2CH2)CHCHCHCH])(chd) + CH4 (EtCp is ethylcyclopentadienyl, C7H9) (chd is 1,3-cyclohexadiene, C6H8)", "ωB97M-V": -16.9, "PW6B95-D3(BJ)": -20.4, "PBE0-D3(BJ)": -19.0, "r²SCAN-D4": -20.1}, {"member": "Rh(EtCp)(chd) + CH3 → Rh(cyclo[C(CHCH3)CHCHCHCH])(chd) + CH4 (EtCp is ethylcyclopentadienyl, C7H9) (chd is 1,3-cyclohexadiene, C6H8)", "ωB97M-V": -65.0, "PW6B95-D3(BJ)": -77.4, "PBE0-D3(BJ)": -71.7, "r²SCAN-D4": -74.2}, {"member": "Rh(EtCp)(chd) + CH3 → Rh(cyclo[CH2CHCHCHCHCH])(EtCp) + CH4 (EtCp is ethylcyclopentadienyl, C7H9) (chd is 1,3-cyclohexadiene, C6H8)", "ωB97M-V": -101.7, "PW6B95-D3(BJ)": -107.4, "PBE0-D3(BJ)": -92.1, "r²SCAN-D4": -87.8}, {"member": "Rh(EtCp)(cod) + CH3 → Rh(cyclo[C(CH2CH2)CHCHCHCH])(cod) + CH4 (EtCp is ethylcyclopentadienyl, C7H9) (cod is 1,5-cyclooctadiene, C8H12)", "ωB97M-V": -15.3, "PW6B95-D3(BJ)": -18.2, "PBE0-D3(BJ)": -17.4, "r²SCAN-D4": -17.4}, {"member": "Rh(EtCp)(cod) + CH3 → Rh(cyclo[C(CHCH3)CHCHCHCH])(cod) + CH4 (EtCp is ethylcyclopentadienyl, C7H9) (cod is 1,5-cyclooctadiene, C8H12)", "ωB97M-V": -66.3, "PW6B95-D3(BJ)": -78.4, "PBE0-D3(BJ)": -73.2, "r²SCAN-D4": -76.0}, {"member": "Rh(EtCp)(cod) + CH3 → Rh(cyclo[CH2CH2CHCHCH2CHCHCH])(EtCp) + CH4 (EtCp is ethylcyclopentadienyl, C7H9) (cod is 1,5-cyclooctadiene, C8H12)", "ωB97M-V": -69.5, "PW6B95-D3(BJ)": -81.3, "PBE0-D3(BJ)": -69.8, "r²SCAN-D4": -68.7}, {"member": "Rh(Me-amd)(CO)2 + CH3 → Rh(CH3NC(CH2)NCH3)(CO)2 + CH4 (Me-amd is N,N'-dimethylacetamidinate, C4H9N2)", "ωB97M-V": -34.3, "PW6B95-D3(BJ)": -42.8, "PBE0-D3(BJ)": -38.7, "r²SCAN-D4": -42.2}, {"member": "Rh(Me-amd)(CO)2 + CH3 → Rh(CH3NC(CH3)NCH2)(CO)2 + CH4 (Me-amd is N,N'-dimethylacetamidinate, C4H9N2)", "ωB97M-V": -81.8, "PW6B95-D3(BJ)": -89.9, "PBE0-D3(BJ)": -82.7, "r²SCAN-D4": -80.9}, {"member": "Rh(MeCp)(chd) + CH3 → Rh(cyclo[C(CH2)CHCHCHCH])(chd) + CH4 (MeCp is methylcyclopentadienyl, C6H7) (chd is 1,3-cyclohexadiene, C6H8)", "ωB97M-V": -54.7, "PW6B95-D3(BJ)": -66.1, "PBE0-D3(BJ)": -58.8, "r²SCAN-D4": -60.1}, {"member": "Rh(MeCp)(chd) + CH3 → Rh(cyclo[CH2CHCHCHCHCH])(MeCp) + CH4 (MeCp is methylcyclopentadienyl, C6H7) (chd is 1,3-cyclohexadiene, C6H8)", "ωB97M-V": -100.5, "PW6B95-D3(BJ)": -105.9, "PBE0-D3(BJ)": -90.8, "r²SCAN-D4": -85.5}, {"member": "Rh(acac)(cod) + CH3 → Rh(CH3C(O)CHC(CH2)O)(cod) + CH4 (acac is acetylacetonate, C5H7O2) (cod is 1,5-cyclooctadiene, C8H12)", "ωB97M-V": -43.1, "PW6B95-D3(BJ)": -51.9, "PBE0-D3(BJ)": -47.1, "r²SCAN-D4": -49.1}, {"member": "Rh(acac)(cod) + CH3 → Rh(cyclo[CH2CH2CHCHCH2CHCHCH])(acac) + CH4 (acac is acetylacetonate, C5H7O2) (cod is 1,5-cyclooctadiene, C8H12)", "ωB97M-V": -69.5, "PW6B95-D3(BJ)": -78.9, "PBE0-D3(BJ)": -68.5, "r²SCAN-D4": -67.1}, {"member": "Rh(acac)3 + CH3 → Rh(CH3C(O)CHC(CH2)O)(acac)2 + CH4 (acac is acetylacetonate, C5H7O2)", "ωB97M-V": -41.6, "PW6B95-D3(BJ)": -50.2, "PBE0-D3(BJ)": -45.6, "r²SCAN-D4": -48.8}, {"member": "Rh(cod)Cp + CH3 → Rh(cyclo[CH2CH2CHCHCH2CHCHCH])Cp + CH4 (cod is 1,5-cyclooctadiene, C8H12) (Cp is cyclopentadienyl, C5H5)", "ωB97M-V": -67.6, "PW6B95-D3(BJ)": -79.3, "PBE0-D3(BJ)": -68.7, "r²SCAN-D4": -68.0}, {"member": "Ru(C2H5)Cp(CO)2 + CH3 → Ru(C2H4)Cp(CO)2 + CH4 (Cp is cyclopentadienyl, C5H5)", "ωB97M-V": -55.9, "PW6B95-D3(BJ)": -67.4, "PBE0-D3(BJ)": -58.7, "r²SCAN-D4": -60.5}, {"member": "Ru(C2H5)Cp(CO)2 + CH3 → Ru(CH3CH)Cp(CO)2 + CH4 (Cp is cyclopentadienyl, C5H5)", "ωB97M-V": -34.7, "PW6B95-D3(BJ)": -39.9, "PBE0-D3(BJ)": -38.1, "r²SCAN-D4": -37.5}, {"member": "Ru(C6H6)(chd) + CH3 → Ru(cyclo[CH2CHCHCHCHCH])(C6H6) + CH4 (chd is 1,3-cyclohexadiene, C6H8) (C6H6 is benzene, C6H6)", "ωB97M-V": -85.8, "PW6B95-D3(BJ)": -92.6, "PBE0-D3(BJ)": -78.8, "r²SCAN-D4": -76.0}, {"member": "Ru(CH2CHCH2)2(cod) + CH3 → Ru(cyclo[CH2CH2CHCHCH2CHCHCH])(CH2CHCH2)2 + CH4 (cod is 1,5-cyclooctadiene, C8H12)", "ωB97M-V": -31.3, "PW6B95-D3(BJ)": -46.2, "PBE0-D3(BJ)": -39.0, "r²SCAN-D4": -39.6}, {"member": "Ru(CH2CHCHCH2)(PhEt) + CH3 → Ru(cyclo[C(CH2CH2)CHCHCHCHCH])(CH2CHCHCH2) + CH4 (PhEt is ethylbenzene, C8H10)", "ωB97M-V": -16.6, "PW6B95-D3(BJ)": -20.8, "PBE0-D3(BJ)": -18.3, "r²SCAN-D4": -17.9}, {"member": "Ru(CH2CHCHCH2)(PhEt) + CH3 → Ru(cyclo[C(CHCH3)CHCHCHCHCH])(CH2CHCHCH2) + CH4 (PhEt is ethylbenzene, C8H10)", "ωB97M-V": -61.3, "PW6B95-D3(BJ)": -75.4, "PBE0-D3(BJ)": -68.5, "r²SCAN-D4": -70.5}, {"member": "Ru(CH3)Cp(CO)2 + CH3 → Ru(CH2)Cp(CO)2 + CH4 (Cp is cyclopentadienyl, C5H5)", "ωB97M-V": -22.9, "PW6B95-D3(BJ)": -26.0, "PBE0-D3(BJ)": -23.7, "r²SCAN-D4": -22.9}, {"member": "Ru(EtCp)(dmpd) + CH3 → Ru(CH3C(CH2)CHC(CH2)CH2)(EtCp) + CH4 (dmpd is 2,4-dimethylpentadienyl, C7H11) (EtCp is ethylcyclopentadienyl, C7H9)", "ωB97M-V": -42.3, "PW6B95-D3(BJ)": -40.4, "PBE0-D3(BJ)": -39.5, "r²SCAN-D4": -40.0}, {"member": "Ru(EtCp)(dmpd) + CH3 → Ru(cyclo[C(CH2CH2)CHCHCHCH])(dmpd) + CH4 (dmpd is 2,4-dimethylpentadienyl, C7H11) (EtCp is ethylcyclopentadienyl, C7H9)", "ωB97M-V": -15.3, "PW6B95-D3(BJ)": -20.2, "PBE0-D3(BJ)": -17.5, "r²SCAN-D4": -17.6}, {"member": "Ru(EtCp)(dmpd) + CH3 → Ru(cyclo[C(CHCH3)CHCHCHCH])(dmpd) + CH4 (dmpd is 2,4-dimethylpentadienyl, C7H11) (EtCp is ethylcyclopentadienyl, C7H9)", "ωB97M-V": -59.7, "PW6B95-D3(BJ)": -71.5, "PBE0-D3(BJ)": -66.3, "r²SCAN-D4": -69.1}, {"member": "Ru(EtCp)2 + CH3 → Ru(cyclo[C(CH2CH2)CHCHCHCH])(EtCp) + CH4 (EtCp is ethylcyclopentadienyl, C7H9)", "ωB97M-V": -17.5, "PW6B95-D3(BJ)": -21.8, "PBE0-D3(BJ)": -19.1, "r²SCAN-D4": -18.9}, {"member": "Ru(EtCp)2 + CH3 → Ru(cyclo[C(CHCH3)CHCHCHCH])(EtCp) + CH4 (EtCp is ethylcyclopentadienyl, C7H9)", "ωB97M-V": -59.9, "PW6B95-D3(BJ)": -70.5, "PBE0-D3(BJ)": -65.8, "r²SCAN-D4": -68.4}, {"member": "Ru(Me-amd)2(CO)2 + CH3 → Ru(CH3NC(CH2)NCH3)(Me-amd)(CO)2 + CH4 (Me-amd is N,N'-dimethylacetamidinate, C4H9N2)", "ωB97M-V": -37.5, "PW6B95-D3(BJ)": -47.5, "PBE0-D3(BJ)": -42.9, "r²SCAN-D4": -48.2}, {"member": "Ru(Me-amd)2(CO)2 + CH3 → Ru(CH3NC(CH3)NCH2)(Me-amd)(CO)2 + CH4 (Me-amd is N,N'-dimethylacetamidinate, C4H9N2)", "ωB97M-V": -85.0, "PW6B95-D3(BJ)": -94.5, "PBE0-D3(BJ)": -87.4, "r²SCAN-D4": -86.6}, {"member": "Ru(MeCp)2 + CH3 → Ru(cyclo[C(CH2)CHCHCHCH])(MeCp) + CH4 (MeCp is methylcyclopentadienyl, C6H7)", "ωB97M-V": -48.6, "PW6B95-D3(BJ)": -57.4, "PBE0-D3(BJ)": -52.2, "r²SCAN-D4": -55.4}, {"member": "Ru(PhEt)(chd) + CH3 → Ru(cyclo[C(CH2CH2)CHCHCHCHCH])(chd) + CH4 (PhEt is ethylbenzene, C8H10) (chd is 1,3-cyclohexadiene, C6H8)", "ωB97M-V": -16.5, "PW6B95-D3(BJ)": -20.6, "PBE0-D3(BJ)": -18.2, "r²SCAN-D4": -17.5}, {"member": "Ru(PhEt)(chd) + CH3 → Ru(cyclo[C(CHCH3)CHCHCHCHCH])(chd) + CH4 (PhEt is ethylbenzene, C8H10) (chd is 1,3-cyclohexadiene, C6H8)", "ωB97M-V": -60.4, "PW6B95-D3(BJ)": -74.5, "PBE0-D3(BJ)": -67.5, "r²SCAN-D4": -69.7}, {"member": "Ru(PhEt)(chd) + CH3 → Ru(cyclo[CH2CHCHCHCHCH])(PhEt) + CH4 (PhEt is ethylbenzene, C8H10) (chd is 1,3-cyclohexadiene, C6H8)", "ωB97M-V": -84.0, "PW6B95-D3(BJ)": -91.6, "PBE0-D3(BJ)": -78.0, "r²SCAN-D4": -75.5}, {"member": "Ru(acac)2(CO)2 + CH3 → Ru(CH3C(O)CHC(CH2)O)(acac)(CO)2 + CH4 (acac is acetylacetonate, C5H7O2)", "ωB97M-V": -42.4, "PW6B95-D3(BJ)": -51.1, "PBE0-D3(BJ)": -45.9, "r²SCAN-D4": -47.8}, {"member": "Ru(acac)3 + CH3 → Ru(CH3C(O)CHC(CH2)O)(acac)2 + CH4 (acac is acetylacetonate, C5H7O2) (Ru(CH3C(O)CHC(CH2)O)(acac)2 as a triplet)", "ωB97M-V": -48.1, "PW6B95-D3(BJ)": -60.1, "PBE0-D3(BJ)": -54.6, "r²SCAN-D4": -62.8}, {"member": "Ru(chd)(CO)3 + CH3 → Ru(cyclo[CH2CHCHCHCHCH])(CO)3 + CH4 (chd is 1,3-cyclohexadiene, C6H8)", "ωB97M-V": -73.7, "PW6B95-D3(BJ)": -84.3, "PBE0-D3(BJ)": -73.6, "r²SCAN-D4": -74.8}, {"member": "Ru(cod)(CO)3 + CH3 → Ru(cyclo[CH2CH2CHCHCH2CHCHCH])(CO)3 + CH4 (cod is 1,5-cyclooctadiene, C8H12)", "ωB97M-V": -86.0, "PW6B95-D3(BJ)": -96.5, "PBE0-D3(BJ)": -83.4, "r²SCAN-D4": -83.3}, {"member": "Ru(cymene)(chd) + CH3 → Ru(cyclo[C(C(CH3)2)CHCHC(CH3)CHCH])(chd) + CH4 (cymene is p-cymene, C10H14) (chd is 1,3-cyclohexadiene, C6H8)", "ωB97M-V": -68.3, "PW6B95-D3(BJ)": -84.2, "PBE0-D3(BJ)": -77.8, "r²SCAN-D4": -78.7}, {"member": "Ru(cymene)(chd) + CH3 → Ru(cyclo[C(CH(CH2)(CH3))CHCHC(CH3)CHCH])(chd) + CH4 (cymene is p-cymene, C10H14) (chd is 1,3-cyclohexadiene, C6H8)", "ωB97M-V": -15.4, "PW6B95-D3(BJ)": -19.3, "PBE0-D3(BJ)": -18.1, "r²SCAN-D4": -18.1}, {"member": "Ru(cymene)(chd) + CH3 → Ru(cyclo[C(CH(CH3)2)CHCHC(CH2)CHCH])(chd) + CH4 (cymene is p-cymene, C10H14) (chd is 1,3-cyclohexadiene, C6H8)", "ωB97M-V": -53.9, "PW6B95-D3(BJ)": -66.4, "PBE0-D3(BJ)": -59.2, "r²SCAN-D4": -61.6}, {"member": "Ru(cymene)(chd) + CH3 → Ru(cyclo[CH2CHCHCHCHCH])(cymene) + CH4 (cymene is p-cymene, C10H14) (chd is 1,3-cyclohexadiene, C6H8)", "ωB97M-V": -83.6, "PW6B95-D3(BJ)": -91.0, "PBE0-D3(BJ)": -78.0, "r²SCAN-D4": -76.1}, {"member": "Ru(cymene)(tmm) + CH3 → Ru(cyclo[C(C(CH3)2)CHCHC(CH3)CHCH])(tmm) + CH4 (tmm is trimethylenemethane, C4H6) (cymene is p-cymene, C10H14)", "ωB97M-V": -69.6, "PW6B95-D3(BJ)": -85.5, "PBE0-D3(BJ)": -79.4, "r²SCAN-D4": -81.7}, {"member": "Ru(cymene)(tmm) + CH3 → Ru(cyclo[C(CH(CH2)(CH3))CHCHC(CH3)CHCH])(tmm) + CH4 (tmm is trimethylenemethane, C4H6) (cymene is p-cymene, C10H14)", "ωB97M-V": -15.4, "PW6B95-D3(BJ)": -19.2, "PBE0-D3(BJ)": -17.9, "r²SCAN-D4": -17.8}, {"member": "Ru(cymene)(tmm) + CH3 → Ru(cyclo[C(CH(CH3)2)CHCHC(CH2)CHCH])(tmm) + CH4 (tmm is trimethylenemethane, C4H6) (cymene is p-cymene, C10H14)", "ωB97M-V": -54.0, "PW6B95-D3(BJ)": -66.5, "PBE0-D3(BJ)": -60.0, "r²SCAN-D4": -63.3}, {"member": "Ru(dmbd)(CO)3 + CH3 → Ru(CH3C(CH2)C(CH2)CH2)(CO)3 + CH4 (dmbd is 2,3-dimethylbutadiene, C6H10)", "ωB97M-V": -48.2, "PW6B95-D3(BJ)": -56.8, "PBE0-D3(BJ)": -50.6, "r²SCAN-D4": -52.4}, {"member": "Ru(dmpd)2 + CH3 → Ru(CH3C(CH2)CHC(CH2)CH2)(dmpd) + CH4 (dmpd is 2,4-dimethylpentadienyl, C7H11)", "ωB97M-V": -47.1, "PW6B95-D3(BJ)": -56.1, "PBE0-D3(BJ)": -51.0, "r²SCAN-D4": -53.7}, {"member": "Sb(N(CH3)2)3 + CH3 → Sb(CH3NCH2)(N(CH3)2)2 + CH4", "ωB97M-V": -64.2, "PW6B95-D3(BJ)": -70.6, "PBE0-D3(BJ)": -64.0, "r²SCAN-D4": -61.5}, {"member": "Sc(Me-amd)3 + CH3 → Sc(CH3NC(CH2)NCH3)(Me-amd)2 + CH4 (Me-amd is N,N'-dimethylacetamidinate, C4H9N2)", "ωB97M-V": -33.4, "PW6B95-D3(BJ)": -40.3, "PBE0-D3(BJ)": -37.0, "r²SCAN-D4": -37.4}, {"member": "Sc(Me-amd)3 + CH3 → Sc(CH3NC(CH3)NCH2)(Me-amd)2 + CH4 (Me-amd is N,N'-dimethylacetamidinate, C4H9N2)", "ωB97M-V": -81.9, "PW6B95-D3(BJ)": -92.9, "PBE0-D3(BJ)": -85.8, "r²SCAN-D4": -83.8}, {"member": "Sc(Me-amd)Cp2 + CH3 → Sc(CH3NC(CH2)NCH3)Cp2 + CH4 (Me-amd is N,N'-dimethylacetamidinate, C4H9N2) (Cp is cyclopentadienyl, C5H5)", "ωB97M-V": -34.0, "PW6B95-D3(BJ)": -42.3, "PBE0-D3(BJ)": -38.4, "r²SCAN-D4": -41.5}, {"member": "Sc(Me-amd)Cp2 + CH3 → Sc(CH3NC(CH3)NCH2)Cp2 + CH4 (Me-amd is N,N'-dimethylacetamidinate, C4H9N2) (Cp is cyclopentadienyl, C5H5)", "ωB97M-V": -81.9, "PW6B95-D3(BJ)": -92.5, "PBE0-D3(BJ)": -85.6, "r²SCAN-D4": -84.0}, {"member": "Sc(MeCp)3 + CH3 → Sc(cyclo[C(CH2)CHCHCHCH])(MeCp)2 + CH4 (MeCp is methylcyclopentadienyl, C6H7)", "ωB97M-V": -89.1, "PW6B95-D3(BJ)": -93.1, "PBE0-D3(BJ)": -94.0, "r²SCAN-D4": -94.9}, {"member": "Sc(N(CH3)2)3 + CH3 → Sc(CH3NCH2)(N(CH3)2)2 + CH4", "ωB97M-V": -99.3, "PW6B95-D3(BJ)": -108.0, "PBE0-D3(BJ)": -97.9, "r²SCAN-D4": -96.7}, {"member": "Sc(acac)3 + CH3 → Sc(CH3C(O)CHC(CH2)O)(acac)2 + CH4 (acac is acetylacetonate, C5H7O2)", "ωB97M-V": -44.1, "PW6B95-D3(BJ)": -53.3, "PBE0-D3(BJ)": -47.4, "r²SCAN-D4": -48.2}, {"member": "Si(CH3)3(N(CH3)2) + CH3 → Si(CH2)(CH3)2(N(CH3)2) + CH4", "ωB97M-V": -15.1, "PW6B95-D3(BJ)": -19.2, "PBE0-D3(BJ)": -16.3, "r²SCAN-D4": -16.6}, {"member": "Si(CH3)3(N(CH3)2) + CH3 → Si(CH3)3(N(CH2)(CH3)) + CH4", "ωB97M-V": -61.6, "PW6B95-D3(BJ)": -67.6, "PBE0-D3(BJ)": -61.7, "r²SCAN-D4": -59.3}, {"member": "Si(CH3)4 + CH3 → Si(CH2)(CH3)3 + CH4", "ωB97M-V": -13.9, "PW6B95-D3(BJ)": -17.3, "PBE0-D3(BJ)": -14.7, "r²SCAN-D4": -14.2}, {"member": "Si(OCH3)4 + CH3 → Si(OCH2)(OCH3)3 + CH4", "ωB97M-V": -34.6, "PW6B95-D3(BJ)": -38.9, "PBE0-D3(BJ)": -36.0, "r²SCAN-D4": -34.2}, {"member": "SiCl(CH3)3 + CH3 → SiCl(CH2)(CH3)2 + CH4", "ωB97M-V": -12.4, "PW6B95-D3(BJ)": -15.6, "PBE0-D3(BJ)": -12.9, "r²SCAN-D4": -12.2}, {"member": "SiH(CH3)3 + CH3 → SiH(CH2)(CH3)2 + CH4", "ωB97M-V": -14.6, "PW6B95-D3(BJ)": -17.7, "PBE0-D3(BJ)": -15.2, "r²SCAN-D4": -14.9}, {"member": "SiH(N(CH3)2)3 + CH3 → SiH(N(CH2)(CH3))(N(CH3)2)2 + CH4", "ωB97M-V": -60.2, "PW6B95-D3(BJ)": -65.8, "PBE0-D3(BJ)": -60.2, "r²SCAN-D4": -58.0}, {"member": "SiH3N(CH3)2 + CH3 → SiH3N(CH2)(CH3) + CH4", "ωB97M-V": -57.5, "PW6B95-D3(BJ)": -62.8, "PBE0-D3(BJ)": -57.4, "r²SCAN-D4": -55.1}, {"member": "Sn(CH3)4 + CH3 → Sn(CH2)(CH3)3 + CH4", "ωB97M-V": -9.0, "PW6B95-D3(BJ)": -11.9, "PBE0-D3(BJ)": -9.9, "r²SCAN-D4": -9.9}, {"member": "Sn(N(CH3)2)4 + CH3 → Sn(CH3NCH2)(N(CH3)2)3 + CH4", "ωB97M-V": -64.6, "PW6B95-D3(BJ)": -70.6, "PBE0-D3(BJ)": -64.5, "r²SCAN-D4": -62.0}, {"member": "Ta((CH3)3CN)(N(CH3)2)3 + CH3 → Ta((CH3)3CN)(CH3NCH2)(N(CH3)2)2 + CH4", "ωB97M-V": -65.7, "PW6B95-D3(BJ)": -71.9, "PBE0-D3(BJ)": -65.8, "r²SCAN-D4": -63.8}, {"member": "Ta((CH3)3CN)(N(CH3)2)3 + CH3 → Ta(CH3C(CH2)(CH3)N)(N(CH3)2)3 + CH4", "ωB97M-V": -8.3, "PW6B95-D3(BJ)": -12.9, "PBE0-D3(BJ)": -11.8, "r²SCAN-D4": -12.2}, {"member": "Ta(CH3)3Cl2 + CH3 → Ta(CH2)(CH3)2Cl2 + CH4", "ωB97M-V": -31.9, "PW6B95-D3(BJ)": -38.0, "PBE0-D3(BJ)": -33.8, "r²SCAN-D4": -32.7}, {"member": "Ta(CH3O)5 + CH3 → Ta(CH3O)4(HCHO) + CH4", "ωB97M-V": -48.0, "PW6B95-D3(BJ)": -54.8, "PBE0-D3(BJ)": -51.0, "r²SCAN-D4": -50.2}, {"member": "Ta(N(CH3)2)5 + CH3 → Ta(CH3NCH2)(N(CH3)2)4 + CH4", "ωB97M-V": -73.9, "PW6B95-D3(BJ)": -83.1, "PBE0-D3(BJ)": -76.7, "r²SCAN-D4": -75.4}, {"member": "Ti(CH3)2Cp2 + CH3 → Ti(CH2)(CH3)Cp2 + CH4 (Cp is cyclopentadienyl, C5H5)", "ωB97M-V": -34.1, "PW6B95-D3(BJ)": -39.7, "PBE0-D3(BJ)": -36.2, "r²SCAN-D4": -34.9}, {"member": "Ti(CH3)Cl3 + CH3 → Ti(CH2)Cl3 + CH4", "ωB97M-V": -23.3, "PW6B95-D3(BJ)": -27.3, "PBE0-D3(BJ)": -23.3, "r²SCAN-D4": -21.9}, {"member": "Ti(CH3CH(CH3)O)4 + CH3 → Ti(CH3CH(CH2)O)(CH3CH(CH3)O)3 + CH4", "ωB97M-V": -9.2, "PW6B95-D3(BJ)": -11.0, "PBE0-D3(BJ)": -10.8, "r²SCAN-D4": -11.7}, {"member": "Ti(CH3CH(CH3)O)4 + CH3 → Ti(CH3CH(CH3)O)3(CH3C(CH3)O) + CH4", "ωB97M-V": -63.1, "PW6B95-D3(BJ)": -72.8, "PBE0-D3(BJ)": -68.1, "r²SCAN-D4": -69.4}, {"member": "Ti(N(CH3)2)2Cl2 + CH3 → Ti(CH3NCH2)(N(CH3)2)Cl2 + CH4", "ωB97M-V": -132.7, "PW6B95-D3(BJ)": -122.6, "PBE0-D3(BJ)": -102.0, "r²SCAN-D4": -66.8}, {"member": "Ti(N(CH3)2)3Cp + CH3 → Ti(CH3NCH2)(N(CH3)2)2Cp + CH4 (Cp is cyclopentadienyl, C5H5)", "ωB97M-V": -119.9, "PW6B95-D3(BJ)": -110.9, "PBE0-D3(BJ)": -92.3, "r²SCAN-D4": -66.4}, {"member": "Ti(N(CH3)2)4 + CH3 → Ti(CH3NCH2)(N(CH3)2)3 + CH4", "ωB97M-V": -76.5, "PW6B95-D3(BJ)": -82.2, "PBE0-D3(BJ)": -66.8, "r²SCAN-D4": -60.9}, {"member": "V(N(CH3)2)4 + CH3 → V(CH3NCH2)(N(CH3)2)3 + CH4 (V(CH3NCH2)(N(CH3)2)3 as a triplet)", "note": "Its own record has doubts.", "ωB97M-V": -116.7, "PW6B95-D3(BJ)": -107.4, "PBE0-D3(BJ)": -87.7, "r²SCAN-D4": -58.1}, {"member": "W((CH3)3CN)2(N(CH3)2)2 + CH3 → W((CH3)3CN)2(CH3NCH2)(N(CH3)2) + CH4", "ωB97M-V": -64.5, "PW6B95-D3(BJ)": -71.9, "PBE0-D3(BJ)": -65.6, "r²SCAN-D4": -64.8}, {"member": "W((CH3)3CN)2(N(CH3)2)2 + CH3 → W(CH3C(CH2)(CH3)N)((CH3)3CN)(N(CH3)2)2 + CH4", "ωB97M-V": -8.3, "PW6B95-D3(BJ)": -13.2, "PBE0-D3(BJ)": -11.4, "r²SCAN-D4": -12.1}, {"member": "W(CH3)6 + CH3 → W(CH2)(CH3)5 + CH4", "note": "Its own record has doubts.", "ωB97M-V": -33.4, "PW6B95-D3(BJ)": -38.7, "PBE0-D3(BJ)": -35.2, "r²SCAN-D4": -33.9}, {"member": "Zn(C2H5)2 + CH3 → Zn(C2H4)(C2H5) + CH4", "ωB97M-V": -49.9, "PW6B95-D3(BJ)": -57.5, "PBE0-D3(BJ)": -51.5, "r²SCAN-D4": -52.2}, {"member": "Zn(C2H5)2 + CH3 → Zn(CH3CH)(C2H5) + CH4", "ωB97M-V": -42.5, "PW6B95-D3(BJ)": -45.8, "PBE0-D3(BJ)": -42.9, "r²SCAN-D4": -43.6}, {"member": "Zn(CH3)2 + CH3 → Zn(CH2)(CH3) + CH4", "ωB97M-V": -19.5, "PW6B95-D3(BJ)": -20.5, "PBE0-D3(BJ)": -18.7, "r²SCAN-D4": -18.8}, {"member": "Zr(N(CH3)2)4 + CH3 → Zr(CH3NCH2)(N(CH3)2)3 + CH4", "ωB97M-V": -73.8, "PW6B95-D3(BJ)": -82.5, "PBE0-D3(BJ)": -71.7, "r²SCAN-D4": -68.4}], "agreement": {"margin": 4.0, "all methods": {"on_each_member's_sign": {"agree": 180, "disagree": 0, "too_close_to_tell": 1}, "on_each_pair's_order": {"agree": 13460, "disagree": 640, "too_close_to_tell": 2190}}, "PW6B95-D3(BJ) against ωB97M-V": {"on_each_member's_sign": {"agree": 181, "disagree": 0}, "on_each_pair's_order": {"agree": 14407, "disagree": 78, "too_close_to_tell": 1805}, "mean_difference": -7.72, "mean_absolute_difference_as_percent_of_the_mean_size": 16.1, "mean_absolute_difference_in_changes_between_members_as_percent_of_their_mean_size": 17.4}, "PBE0-D3(BJ) against ωB97M-V": {"on_each_member's_sign": {"agree": 180, "disagree": 0, "too_close_to_tell": 1}, "on_each_pair's_order": {"agree": 14267, "disagree": 118, "too_close_to_tell": 1905}, "mean_difference": -1.97, "mean_absolute_difference_as_percent_of_the_mean_size": 9.0, "mean_absolute_difference_in_changes_between_members_as_percent_of_their_mean_size": 18.3}, "r²SCAN-D4 against ωB97M-V": {"on_each_member's_sign": {"agree": 181, "disagree": 0}, "on_each_pair's_order": {"agree": 13561, "disagree": 596, "too_close_to_tell": 2133}, "mean_difference": -3.11, "mean_absolute_difference_as_percent_of_the_mean_size": 16.1, "mean_absolute_difference_in_changes_between_members_as_percent_of_their_mean_size": 37.0}}}, {"quantity": "the enthalpy of the fastest path's highest saddle over the free reactants at 298 K, in kJ/mol", "methods_and_checks": ["Single points in def2-TZVPD in PySCF, on ωB97X-D3(BJ) structures (or in a few cases ωB97X-V's) that the learned potential OrbMol-v2 proposed, with harmonic thermal terms. Each is one reaction of free molecules in the gas, which was listed by rule, and the pair may react faster in another way. Against measurements on small molecules, ωB97M-V missed three of our five marks. Its reaction enthalpies are off by 7 kJ/mol on average (8%) in 27 cases with no transition metal, which passed, and by 20 (24%) in 14 with one, which missed. Its 16 rates of abstraction are off threefold on average, which passed. Its 12 other rates are off twentyfold, and their changes between like cases by 106%, which missed. The worst are its only two of transition metals: Ti(NMe2)4 with NH3 is ten million times too slow, for no known reason, and Fe(CO)4 with H2, which changes spin, 20,000 times too fast. Its 20 activation energies are off by 7 kJ/mol (42%), which missed. In that order CCSD(T), which lacks that Ti case, is off by 6%, 16%, elevenfold, eightfold and 21%. Four more cases have no calculated rate. Nearly all the rates are of silanes and germanes, and none is of Mo, W, Ru, Rh or Ir, nor of an exchange between centres, a silylation, an addition to an oxo or a transfer of O."], "members": [{"member": "Al(C2H5)3 + CH3 → Al(C2H4)(C2H5)2 + CH4", "ωB97M-V": 39.4, "PW6B95-D3(BJ)": 27.1, "PBE0-D3(BJ)": 25.3, "r²SCAN-D4": 25.1}, {"member": "Al(C2H5)3 + CH3 → Al(CH3CH)(C2H5)2 + CH4", "ωB97M-V": 36.1, "PW6B95-D3(BJ)": 25.0, "PBE0-D3(BJ)": 19.9, "r²SCAN-D4": 19.5}, {"member": "Al(CH3)2Cl + CH3 → Al(CH2)(CH3)Cl + CH4", "ωB97M-V": 46.8, "PW6B95-D3(BJ)": 35.8, "PBE0-D3(BJ)": 30.9, "r²SCAN-D4": 30.9}, {"member": "Al(CH3)3 + CH3 → Al(CH2)(CH3)2 + CH4", "ωB97M-V": 46.2, "PW6B95-D3(BJ)": 35.1, "PBE0-D3(BJ)": 30.3, "r²SCAN-D4": 30.3}, {"member": "Al(CH3CH(CH3)O)(CH3)2 + CH3 → Al(CH3C(CH3)O)(CH3)2 + CH4", "ωB97M-V": 29.4, "PW6B95-D3(BJ)": 17.6, "PBE0-D3(BJ)": 13.2, "r²SCAN-D4": 12.6}, {"member": "Al(CH3CH(CH3)O)(CH3)2 + CH3 → Al(CH3CH(CH2)O)(CH3)2 + CH4", "ωB97M-V": 50.6, "PW6B95-D3(BJ)": 40.5, "PBE0-D3(BJ)": 36.6, "r²SCAN-D4": 36.4}, {"member": "Al(CH3CH(CH3)O)(CH3)2 + CH3 → Al(CH3CH(CH3)O)(CH2)(CH3) + CH4", "ωB97M-V": 47.3, "PW6B95-D3(BJ)": 36.2, "PBE0-D3(BJ)": 31.5, "r²SCAN-D4": 32.0}, {"member": "Al(N(CH3)2)3 + CH3 → Al(CH3NCH2)(N(CH3)2)2 + CH4", "ωB97M-V": 34.0, "PW6B95-D3(BJ)": 21.9, "PBE0-D3(BJ)": 17.5, "r²SCAN-D4": 16.5}, {"member": "AlH(CH3)2 + CH3 → AlH(CH2)(CH3) + CH4", "ωB97M-V": 46.1, "PW6B95-D3(BJ)": 34.8, "PBE0-D3(BJ)": 30.1, "r²SCAN-D4": 30.1}, {"member": "B(CH3)3 + CH3 → B(CH2)(CH3)2 + CH4", "ωB97M-V": 38.8, "PW6B95-D3(BJ)": 28.0, "PBE0-D3(BJ)": 23.4, "r²SCAN-D4": 23.8}, {"member": "Co(EtCp)2 + CH3 → Co(cyclo[C(CH2CH2)CHCHCHCH])(EtCp) + CH4 (EtCp is ethylcyclopentadienyl, C7H9) (Co(cyclo[C(CH2CH2)CHCHCHCH])(EtCp) as a triplet)", "note": "Its own record has doubts.", "ωB97M-V": 51.7, "PW6B95-D3(BJ)": 42.4, "PBE0-D3(BJ)": 37.5, "r²SCAN-D4": 37.2}, {"member": "Co(EtCp)2 + CH3 → Co(cyclo[C(CHCH3)CHCHCHCH])(EtCp) + CH4 (EtCp is ethylcyclopentadienyl, C7H9) (Co(cyclo[C(CHCH3)CHCHCHCH])(EtCp) as a triplet)", "ωB97M-V": 31.8, "PW6B95-D3(BJ)": 19.7, "PBE0-D3(BJ)": 13.9, "r²SCAN-D4": 10.3}, {"member": "Co(Me-amd)2 + CH3 → Co(CH3NC(CH2)NCH3)(Me-amd) + CH4 (Me-amd is N,N'-dimethylacetamidinate, C4H9N2) (Co(Me-amd)2 as a quartet) (Co(CH3NC(CH2)NCH3)(Me-amd) as a quintet)", "note": "Its own record has doubts.", "ωB97M-V": 43.8, "PW6B95-D3(BJ)": 33.9, "PBE0-D3(BJ)": 28.3, "r²SCAN-D4": 27.7}, {"member": "Co(Me-amd)2 + CH3 → Co(CH3NC(CH3)NCH2)(Me-amd) + CH4 (Me-amd is N,N'-dimethylacetamidinate, C4H9N2) (Co(Me-amd)2 as a quartet) (Co(CH3NC(CH3)NCH2)(Me-amd) as a triplet)", "note": "Its own record has doubts.", "ωB97M-V": 62.8, "PW6B95-D3(BJ)": 41.7, "PBE0-D3(BJ)": 45.3, "r²SCAN-D4": 13.8}, {"member": "Co(acac)2 + CH3 → Co(CH3C(O)CHC(CH2)O)(acac) + CH4 (acac is acetylacetonate, C5H7O2) (Co(acac)2 as a quartet) (Co(CH3C(O)CHC(CH2)O)(acac) as a quintet)", "ωB97M-V": 39.9, "PW6B95-D3(BJ)": 28.3, "PBE0-D3(BJ)": 22.7, "r²SCAN-D4": 21.0}, {"member": "Co(acac)3 + CH3 → Co(CH3C(O)CHC(CH2)O)(acac)2 + CH4 (acac is acetylacetonate, C5H7O2)", "ωB97M-V": 37.2, "PW6B95-D3(BJ)": 26.4, "PBE0-D3(BJ)": 21.3, "r²SCAN-D4": 20.1}, {"member": "Co(iPr-amd)2 + CH3 → Co(CH3CH(CH3)NC(CH2)NCH(CH3)CH3)(iPr-amd) + CH4 (iPr-amd is N,N'-diisopropylacetamidinate, C8H17N2) (Co(iPr-amd)2 as a quartet) (Co(CH3CH(CH3)NC(CH2)NCH(CH3)CH3)(iPr-amd) as a quintet)", "ωB97M-V": 41.5, "PW6B95-D3(BJ)": 31.9, "PBE0-D3(BJ)": 26.9, "r²SCAN-D4": 26.1}, {"member": "Co(tmeda)Cl2 + CH3 → Co(CH3N(CH2)CH2CH2N(CH3)CH3)Cl2 + CH4 (tmeda is tetramethylethylenediamine, C6H16N2) (Co(tmeda)Cl2 as a quartet) (Co(CH3N(CH2)CH2CH2N(CH3)CH3)Cl2 as a triplet)", "note": "Its own record has doubts.", "ωB97M-V": 45.9, "PW6B95-D3(BJ)": 34.8, "PBE0-D3(BJ)": 32.2, "r²SCAN-D4": 31.8}, {"member": "Co(tmeda)Cl2 + CH3 → Co(CH3N(CH3)CH2CHN(CH3)CH3)Cl2 + CH4 (tmeda is tetramethylethylenediamine, C6H16N2) (Co(tmeda)Cl2 as a quartet) (Co(CH3N(CH3)CH2CHN(CH3)CH3)Cl2 as a triplet)", "note": "Its own record has doubts.", "ωB97M-V": 41.2, "PW6B95-D3(BJ)": 29.6, "PBE0-D3(BJ)": 24.5, "r²SCAN-D4": 21.2}, {"member": "Cu(Me-amd) + CH3 → Cu(CH3NC(CH2)NCH3) + CH4 (Me-amd is N,N'-dimethylacetamidinate, C4H9N2)", "ωB97M-V": 42.9, "PW6B95-D3(BJ)": 32.5, "PBE0-D3(BJ)": 27.1, "r²SCAN-D4": 25.2}, {"member": "Cu(Me-amd) + CH3 → Cu(CH3NC(CH3)NCH2) + CH4 (Me-amd is N,N'-dimethylacetamidinate, C4H9N2)", "note": "Its own record has doubts.", "ωB97M-V": -24.6, "PW6B95-D3(BJ)": -38.6, "PBE0-D3(BJ)": -51.1, "r²SCAN-D4": -76.8}, {"member": "Cu(P(CH3)3)(acac) + CH3 → Cu(CH3C(O)CHC(CH2)O)(P(CH3)3) + CH4 (acac is acetylacetonate, C5H7O2)", "ωB97M-V": 42.1, "PW6B95-D3(BJ)": 30.6, "PBE0-D3(BJ)": 25.4, "r²SCAN-D4": 23.4}, {"member": "Cu(P(CH3)3)(acac) + CH3 → Cu(P(CH2)(CH3)2)(acac) + CH4 (acac is acetylacetonate, C5H7O2)", "ωB97M-V": 45.2, "PW6B95-D3(BJ)": 35.6, "PBE0-D3(BJ)": 30.0, "r²SCAN-D4": 31.8}, {"member": "Cu(P(CH3)3)Cp + CH3 → Cu(P(CH2)(CH3)2)Cp + CH4 (Cp is cyclopentadienyl, C5H5)", "ωB97M-V": 49.1, "PW6B95-D3(BJ)": 39.1, "PBE0-D3(BJ)": 34.1, "r²SCAN-D4": 35.3}, {"member": "Cu(acac)2 + CH3 → Cu(CH3C(O)CHC(CH2)O)(acac) + CH4 (acac is acetylacetonate, C5H7O2) (Cu(CH3C(O)CHC(CH2)O)(acac) as a triplet)", "ωB97M-V": 40.4, "PW6B95-D3(BJ)": 28.5, "PBE0-D3(BJ)": 23.6, "r²SCAN-D4": 21.8}, {"member": "Cu(dmap)2 + CH3 → Cu(CH3N(CH3)CH2C(CH3)O)(dmap) + CH4 (dmap is 1-dimethylamino-2-propoxide, C5H12NO)", "note": "Its own record has doubts.", "ωB97M-V": 21.2, "PW6B95-D3(BJ)": 10.1, "PBE0-D3(BJ)": 4.5, "r²SCAN-D4": 3.3}, {"member": "Cu(dmap)2 + CH3 → Cu(CH3N(CH3)CHCH(CH3)O)(dmap) + CH4 (dmap is 1-dimethylamino-2-propoxide, C5H12NO)", "ωB97M-V": 150.9, "PW6B95-D3(BJ)": 131.0, "PBE0-D3(BJ)": 138.7, "r²SCAN-D4": 101.1}, {"member": "Cu(hfac)(cod) + CH3 → Cu(cyclo[CH2CH2CHCHCH2CHCHCH])(hfac) + CH4 (cod is 1,5-cyclooctadiene, C8H12) (hfac is hexafluoroacetylacetonate, C5HO2F6)", "ωB97M-V": 32.5, "PW6B95-D3(BJ)": 19.9, "PBE0-D3(BJ)": 14.6, "r²SCAN-D4": 11.4}, {"member": "Cu(hfac)(vtms) + CH3 → Cu(Si(CH2)(CH3)2(CHCH2))(hfac) + CH4 (vtms is vinyltrimethylsilane, SiC5H12) (hfac is hexafluoroacetylacetonate, C5HO2F6)", "ωB97M-V": 42.8, "PW6B95-D3(BJ)": 32.5, "PBE0-D3(BJ)": 29.5, "r²SCAN-D4": 28.9}, {"member": "Cu(iPr-amd) + CH3 → Cu(CH3CH(CH2)NC(CH3)NCH(CH3)CH3) + CH4 (iPr-amd is N,N'-diisopropylacetamidinate, C8H17N2)", "note": "Its own record has doubts.", "ωB97M-V": 37.3, "PW6B95-D3(BJ)": 24.9, "PBE0-D3(BJ)": 13.0, "r²SCAN-D4": -13.8}, {"member": "Cu(iPr-amd) + CH3 → Cu(CH3CH(CH3)NC(CH2)NCH(CH3)CH3) + CH4 (iPr-amd is N,N'-diisopropylacetamidinate, C8H17N2)", "ωB97M-V": 41.3, "PW6B95-D3(BJ)": 31.1, "PBE0-D3(BJ)": 25.9, "r²SCAN-D4": 23.8}, {"member": "Cu(iPr-amd) + CH3 → Cu(CH3CH(CH3)NC(CH3)NC(CH3)CH3) + CH4 (iPr-amd is N,N'-diisopropylacetamidinate, C8H17N2)", "note": "Its own record has doubts.", "ωB97M-V": -29.7, "PW6B95-D3(BJ)": -45.1, "PBE0-D3(BJ)": -57.4, "r²SCAN-D4": -83.7}, {"member": "Ga(C2H5)3 + CH3 → Ga(C2H4)(C2H5)2 + CH4", "ωB97M-V": 43.6, "PW6B95-D3(BJ)": 33.2, "PBE0-D3(BJ)": 30.1, "r²SCAN-D4": 28.9}, {"member": "Ga(C2H5)3 + CH3 → Ga(CH3CH)(C2H5)2 + CH4", "ωB97M-V": 38.5, "PW6B95-D3(BJ)": 27.5, "PBE0-D3(BJ)": 22.3, "r²SCAN-D4": 21.7}, {"member": "Ga(CH3)3 + CH3 → Ga(CH2)(CH3)2 + CH4", "ωB97M-V": 48.5, "PW6B95-D3(BJ)": 37.5, "PBE0-D3(BJ)": 32.6, "r²SCAN-D4": 32.5}, {"member": "Hf(CH3O)4 + CH3 → Hf(CH3O)3(HCHO) + CH4", "ωB97M-V": 40.3, "PW6B95-D3(BJ)": 28.8, "PBE0-D3(BJ)": 24.0, "r²SCAN-D4": 23.6}, {"member": "Hf(N(CH3)2)3Cp + CH3 → Hf(CH3NCH2)(N(CH3)2)2Cp + CH4 (Cp is cyclopentadienyl, C5H5)", "ωB97M-V": 30.1, "PW6B95-D3(BJ)": 15.2, "PBE0-D3(BJ)": 12.7, "r²SCAN-D4": 12.2}, {"member": "Hf(N(CH3)2)4 + CH3 → Hf(CH3NCH2)(N(CH3)2)3 + CH4", "ωB97M-V": 32.9, "PW6B95-D3(BJ)": 20.2, "PBE0-D3(BJ)": 15.7, "r²SCAN-D4": 14.6}, {"member": "In(CH3)3 + CH3 → In(CH2)(CH3)2 + CH4", "ωB97M-V": 50.4, "PW6B95-D3(BJ)": 39.5, "PBE0-D3(BJ)": 34.6, "r²SCAN-D4": 35.0}, {"member": "Ir(EtCp)(CO)2 + CH3 → Ir(cyclo[C(CH2CH2)CHCHCHCH])(CO)2 + CH4 (EtCp is ethylcyclopentadienyl, C7H9)", "ωB97M-V": 53.0, "PW6B95-D3(BJ)": 42.9, "PBE0-D3(BJ)": 39.0, "r²SCAN-D4": 39.3}, {"member": "Ir(EtCp)(CO)2 + CH3 → Ir(cyclo[C(CHCH3)CHCHCHCH])(CO)2 + CH4 (EtCp is ethylcyclopentadienyl, C7H9)", "ωB97M-V": 36.5, "PW6B95-D3(BJ)": 25.1, "PBE0-D3(BJ)": 20.3, "r²SCAN-D4": 18.0}, {"member": "Ir(EtCp)(chd) + CH3 → Ir(cyclo[C(CH2CH2)CHCHCHCH])(chd) + CH4 (EtCp is ethylcyclopentadienyl, C7H9) (chd is 1,3-cyclohexadiene, C6H8)", "ωB97M-V": 56.2, "PW6B95-D3(BJ)": 45.2, "PBE0-D3(BJ)": 42.6, "r²SCAN-D4": 43.4}, {"member": "Ir(EtCp)(chd) + CH3 → Ir(cyclo[C(CHCH3)CHCHCHCH])(chd) + CH4 (EtCp is ethylcyclopentadienyl, C7H9) (chd is 1,3-cyclohexadiene, C6H8)", "ωB97M-V": 39.0, "PW6B95-D3(BJ)": 27.3, "PBE0-D3(BJ)": 22.6, "r²SCAN-D4": 21.0}, {"member": "Ir(EtCp)(chd) + CH3 → Ir(cyclo[CH2CHCHCHCHCH])(EtCp) + CH4 (EtCp is ethylcyclopentadienyl, C7H9) (chd is 1,3-cyclohexadiene, C6H8)", "ωB97M-V": 33.6, "PW6B95-D3(BJ)": 22.2, "PBE0-D3(BJ)": 18.8, "r²SCAN-D4": 18.0}, {"member": "Ir(EtCp)(cod) + CH3 → Ir(cyclo[C(CH2CH2)CHCHCHCH])(cod) + CH4 (EtCp is ethylcyclopentadienyl, C7H9) (cod is 1,5-cyclooctadiene, C8H12)", "ωB97M-V": 53.3, "PW6B95-D3(BJ)": 43.5, "PBE0-D3(BJ)": 39.1, "r²SCAN-D4": 40.2}, {"member": "Ir(EtCp)(cod) + CH3 → Ir(cyclo[C(CHCH3)CHCHCHCH])(cod) + CH4 (EtCp is ethylcyclopentadienyl, C7H9) (cod is 1,5-cyclooctadiene, C8H12)", "ωB97M-V": 37.6, "PW6B95-D3(BJ)": 25.6, "PBE0-D3(BJ)": 21.8, "r²SCAN-D4": 20.2}, {"member": "Ir(EtCp)(cod) + CH3 → Ir(cyclo[CH2CH2CHCHCH2CHCHCH])(EtCp) + CH4 (EtCp is ethylcyclopentadienyl, C7H9) (cod is 1,5-cyclooctadiene, C8H12)", "ωB97M-V": 35.7, "PW6B95-D3(BJ)": 23.2, "PBE0-D3(BJ)": 19.2, "r²SCAN-D4": 17.2}, {"member": "Ir(Me-amd)(CO)2 + CH3 → Ir(CH3NC(CH2)NCH3)(CO)2 + CH4 (Me-amd is N,N'-dimethylacetamidinate, C4H9N2)", "ωB97M-V": 39.8, "PW6B95-D3(BJ)": 29.5, "PBE0-D3(BJ)": 23.8, "r²SCAN-D4": 21.8}, {"member": "Ir(Me-amd)(CO)2 + CH3 → Ir(CH3NC(CH3)NCH2)(CO)2 + CH4 (Me-amd is N,N'-dimethylacetamidinate, C4H9N2)", "ωB97M-V": 32.6, "PW6B95-D3(BJ)": 19.7, "PBE0-D3(BJ)": 14.6, "r²SCAN-D4": 13.3}, {"member": "Ir(MeCp)(chd) + CH3 → Ir(cyclo[C(CH2)CHCHCHCH])(chd) + CH4 (MeCp is methylcyclopentadienyl, C6H7) (chd is 1,3-cyclohexadiene, C6H8)", "ωB97M-V": 45.7, "PW6B95-D3(BJ)": 33.0, "PBE0-D3(BJ)": 29.4, "r²SCAN-D4": 28.2}, {"member": "Ir(MeCp)(chd) + CH3 → Ir(cyclo[CH2CHCHCHCHCH])(MeCp) + CH4 (MeCp is methylcyclopentadienyl, C6H7) (chd is 1,3-cyclohexadiene, C6H8)", "ωB97M-V": 34.9, "PW6B95-D3(BJ)": 24.1, "PBE0-D3(BJ)": 19.5, "r²SCAN-D4": 19.2}, {"member": "Ir(MeCp)(cod) + CH3 → Ir(cyclo[C(CH2)CHCHCHCH])(cod) + CH4 (MeCp is methylcyclopentadienyl, C6H7) (cod is 1,5-cyclooctadiene, C8H12)", "ωB97M-V": 43.5, "PW6B95-D3(BJ)": 31.1, "PBE0-D3(BJ)": 27.7, "r²SCAN-D4": 26.5}, {"member": "Ir(MeCp)(cod) + CH3 → Ir(cyclo[CH2CH2CHCHCH2CHCHCH])(MeCp) + CH4 (MeCp is methylcyclopentadienyl, C6H7) (cod is 1,5-cyclooctadiene, C8H12)", "ωB97M-V": 36.9, "PW6B95-D3(BJ)": 24.7, "PBE0-D3(BJ)": 20.0, "r²SCAN-D4": 18.1}, {"member": "Ir(acac)(CO)2 + CH3 → Ir(CH3C(O)CHC(CH2)O)(CO)2 + CH4 (acac is acetylacetonate, C5H7O2)", "ωB97M-V": 39.1, "PW6B95-D3(BJ)": 27.0, "PBE0-D3(BJ)": 21.8, "r²SCAN-D4": 19.8}, {"member": "Ir(acac)(cod) + CH3 → Ir(CH3C(O)CHC(CH2)O)(cod) + CH4 (acac is acetylacetonate, C5H7O2) (cod is 1,5-cyclooctadiene, C8H12)", "ωB97M-V": 39.6, "PW6B95-D3(BJ)": 27.9, "PBE0-D3(BJ)": 22.7, "r²SCAN-D4": 20.9}, {"member": "Ir(acac)(cod) + CH3 → Ir(cyclo[CH2CH2CHCHCH2CHCHCH])(acac) + CH4 (acac is acetylacetonate, C5H7O2) (cod is 1,5-cyclooctadiene, C8H12)", "ωB97M-V": 36.0, "PW6B95-D3(BJ)": 24.1, "PBE0-D3(BJ)": 19.5, "r²SCAN-D4": 17.4}, {"member": "Ir(acac)3 + CH3 → Ir(CH3C(O)CHC(CH2)O)(acac)2 + CH4 (acac is acetylacetonate, C5H7O2)", "ωB97M-V": 37.8, "PW6B95-D3(BJ)": 26.7, "PBE0-D3(BJ)": 21.4, "r²SCAN-D4": 19.6}, {"member": "Ir(cod)Cp + CH3 → Ir(cyclo[CH2CH2CHCHCH2CHCHCH])Cp + CH4 (cod is 1,5-cyclooctadiene, C8H12) (Cp is cyclopentadienyl, C5H5)", "ωB97M-V": 36.5, "PW6B95-D3(BJ)": 24.4, "PBE0-D3(BJ)": 19.9, "r²SCAN-D4": 17.9}, {"member": "Mo((CH3)3CN)2(N(CH3)2)2 + CH3 → Mo((CH3)3CN)2(CH3NCH2)(N(CH3)2) + CH4", "ωB97M-V": 30.6, "PW6B95-D3(BJ)": 17.6, "PBE0-D3(BJ)": 13.8, "r²SCAN-D4": 13.1}, {"member": "Mo((CH3)3CN)2(N(CH3)2)2 + CH3 → Mo(CH3C(CH2)(CH3)N)((CH3)3CN)(N(CH3)2)2 + CH4", "note": "Its own record has doubts.", "ωB97M-V": 47.8, "PW6B95-D3(BJ)": 38.7, "PBE0-D3(BJ)": 34.3, "r²SCAN-D4": 34.7}, {"member": "Mo((CH3)3CN)2Cl2 + CH3 → Mo(CH3C(CH2)(CH3)N)((CH3)3CN)Cl2 + CH4", "note": "Its own record has doubts.", "ωB97M-V": 50.4, "PW6B95-D3(BJ)": 41.1, "PBE0-D3(BJ)": 36.2, "r²SCAN-D4": 37.1}, {"member": "Mo(N(CH3)2)4 + CH3 → Mo(CH3NCH2)(N(CH3)2)3 + CH4", "note": "Its own record has doubts.", "ωB97M-V": 3.6, "PW6B95-D3(BJ)": -10.3, "PBE0-D3(BJ)": -12.9, "r²SCAN-D4": -32.0}, {"member": "Mo(PhEt)2 + CH3 → Mo(cyclo[C(CH2CH2)CHCHCHCHCH])(PhEt) + CH4 (PhEt is ethylbenzene, C8H10)", "ωB97M-V": 54.1, "PW6B95-D3(BJ)": 43.7, "PBE0-D3(BJ)": 38.5, "r²SCAN-D4": 38.0}, {"member": "Mo(PhEt)2 + CH3 → Mo(cyclo[C(CHCH3)CHCHCHCHCH])(PhEt) + CH4 (PhEt is ethylbenzene, C8H10)", "ωB97M-V": 42.2, "PW6B95-D3(BJ)": 31.0, "PBE0-D3(BJ)": 27.3, "r²SCAN-D4": 26.1}, {"member": "Mo(PhMe)2 + CH3 → Mo(cyclo[C(CH2)CHCHCHCHCH])(PhMe) + CH4 (PhMe is toluene, C7H8)", "ωB97M-V": 50.0, "PW6B95-D3(BJ)": 38.5, "PBE0-D3(BJ)": 34.9, "r²SCAN-D4": 33.9}, {"member": "MoH2(EtCp)2 + CH3 → MoH2(cyclo[C(CH2CH2)CHCHCHCH])(EtCp) + CH4 (EtCp is ethylcyclopentadienyl, C7H9)", "ωB97M-V": 56.2, "PW6B95-D3(BJ)": 46.4, "PBE0-D3(BJ)": 42.1, "r²SCAN-D4": 42.8}, {"member": "MoH2(EtCp)2 + CH3 → MoH2(cyclo[C(CHCH3)CHCHCHCH])(EtCp) + CH4 (EtCp is ethylcyclopentadienyl, C7H9)", "ωB97M-V": 37.5, "PW6B95-D3(BJ)": 26.9, "PBE0-D3(BJ)": 22.6, "r²SCAN-D4": 21.6}, {"member": "MoO2(acac)2 + CH3 → MoO2(CH3C(O)CHC(CH2)O)(acac) + CH4 (acac is acetylacetonate, C5H7O2)", "ωB97M-V": 34.8, "PW6B95-D3(BJ)": 22.9, "PBE0-D3(BJ)": 17.5, "r²SCAN-D4": 15.9}, {"member": "Nb((CH3)3CN)(N(CH3)2)3 + CH3 → Nb((CH3)3CN)(CH3NCH2)(N(CH3)2)2 + CH4", "ωB97M-V": 33.2, "PW6B95-D3(BJ)": 20.2, "PBE0-D3(BJ)": 16.3, "r²SCAN-D4": 15.5}, {"member": "Nb((CH3)3CN)(N(CH3)2)3 + CH3 → Nb(CH3C(CH2)(CH3)N)(N(CH3)2)3 + CH4", "ωB97M-V": 53.3, "PW6B95-D3(BJ)": 43.8, "PBE0-D3(BJ)": 38.9, "r²SCAN-D4": 39.0}, {"member": "Nb(CH3)3Cl2 + CH3 → Nb(CH2)(CH3)2Cl2 + CH4", "note": "Its own record has doubts.", "ωB97M-V": 35.2, "PW6B95-D3(BJ)": 21.2, "PBE0-D3(BJ)": 17.1, "r²SCAN-D4": 15.1}, {"member": "Nb(CH3O)5 + CH3 → Nb(CH3O)4(HCHO) + CH4", "ωB97M-V": 38.4, "PW6B95-D3(BJ)": 26.5, "PBE0-D3(BJ)": 23.3, "r²SCAN-D4": 22.5}, {"member": "Nb(N(CH3)2)5 + CH3 → Nb(CH3NCH2)(N(CH3)2)4 + CH4", "ωB97M-V": 30.8, "PW6B95-D3(BJ)": 17.3, "PBE0-D3(BJ)": 13.5, "r²SCAN-D4": 12.4}, {"member": "Ni(EtCp)2 + CH3 → Ni(cyclo[C(CH2CH2)CHCHCHCH])(EtCp) + CH4 (EtCp is ethylcyclopentadienyl, C7H9) (Ni(EtCp)2 as a triplet)", "note": "Its own record has doubts.", "ωB97M-V": 53.2, "PW6B95-D3(BJ)": 43.6, "PBE0-D3(BJ)": 39.1, "r²SCAN-D4": 38.9}, {"member": "Ni(EtCp)2 + CH3 → Ni(cyclo[C(CHCH3)CHCHCHCH])(EtCp) + CH4 (EtCp is ethylcyclopentadienyl, C7H9) (Ni(EtCp)2 as a triplet)", "note": "Its own record has doubts.", "ωB97M-V": 29.2, "PW6B95-D3(BJ)": 16.3, "PBE0-D3(BJ)": 10.8, "r²SCAN-D4": 5.4}, {"member": "Ni(Me-amd)2 + CH3 → Ni(CH3NC(CH2)NCH3)(Me-amd) + CH4 (Me-amd is N,N'-dimethylacetamidinate, C4H9N2)", "ωB97M-V": 40.8, "PW6B95-D3(BJ)": 30.8, "PBE0-D3(BJ)": 25.0, "r²SCAN-D4": 20.0}, {"member": "Ni(Me-amd)2 + CH3 → Ni(CH3NC(CH3)NCH2)(Me-amd) + CH4 (Me-amd is N,N'-dimethylacetamidinate, C4H9N2)", "note": "Its own record has doubts.", "ωB97M-V": 31.8, "PW6B95-D3(BJ)": 15.2, "PBE0-D3(BJ)": 10.2, "r²SCAN-D4": 11.0}, {"member": "Ni(acac)2 + CH3 → Ni(CH3C(O)CHC(CH2)O)(acac) + CH4 (acac is acetylacetonate, C5H7O2) (Ni(acac)2 as a triplet) (Ni(CH3C(O)CHC(CH2)O)(acac) as a quartet)", "note": "Its own record has doubts.", "ωB97M-V": 39.4, "PW6B95-D3(BJ)": 28.2, "PBE0-D3(BJ)": 22.6, "r²SCAN-D4": 21.4}, {"member": "Ni(dmap)2 + CH3 → Ni(CH3N(CH2)CH2CH(CH3)O)(dmap) + CH4 (dmap is 1-dimethylamino-2-propoxide, C5H12NO)", "note": "Its own record has doubts.", "ωB97M-V": 47.4, "PW6B95-D3(BJ)": 35.8, "PBE0-D3(BJ)": 31.2, "r²SCAN-D4": 25.8}, {"member": "Ni(dmap)2 + CH3 → Ni(CH3N(CH3)CH2C(CH3)O)(dmap) + CH4 (dmap is 1-dimethylamino-2-propoxide, C5H12NO)", "ωB97M-V": 20.2, "PW6B95-D3(BJ)": 9.1, "PBE0-D3(BJ)": 3.8, "r²SCAN-D4": 1.1}, {"member": "Ni(dmap)2 + CH3 → Ni(CH3N(CH3)CH2CH(CH2)O)(dmap) + CH4 (dmap is 1-dimethylamino-2-propoxide, C5H12NO)", "ωB97M-V": 53.3, "PW6B95-D3(BJ)": 44.1, "PBE0-D3(BJ)": 38.9, "r²SCAN-D4": 38.5}, {"member": "Ni(dmap)2 + CH3 → Ni(CH3N(CH3)CHCH(CH3)O)(dmap) + CH4 (dmap is 1-dimethylamino-2-propoxide, C5H12NO)", "note": "Its own record has doubts.", "ωB97M-V": 45.6, "PW6B95-D3(BJ)": 33.8, "PBE0-D3(BJ)": 28.5, "r²SCAN-D4": 25.6}, {"member": "Ni(tmeda)Cl2 + CH3 → Ni(CH3N(CH2)CH2CH2N(CH3)CH3)Cl2 + CH4 (tmeda is tetramethylethylenediamine, C6H16N2) (Ni(tmeda)Cl2 as a triplet)", "note": "Its own record has doubts.", "ωB97M-V": 111.9, "PW6B95-D3(BJ)": 91.0, "PBE0-D3(BJ)": 88.3, "r²SCAN-D4": 54.8}, {"member": "Ni(tmeda)Cl2 + CH3 → Ni(CH3N(CH3)CH2CHN(CH3)CH3)Cl2 + CH4 (tmeda is tetramethylethylenediamine, C6H16N2) (Ni(tmeda)Cl2 as a triplet)", "note": "Its own record has doubts.", "ωB97M-V": 42.7, "PW6B95-D3(BJ)": 31.0, "PBE0-D3(BJ)": 26.0, "r²SCAN-D4": 22.1}, {"member": "Pt(CH3)2(CO)2 + CH3 → Pt(CH2)(CH3)(CO)2 + CH4", "ωB97M-V": 46.7, "PW6B95-D3(BJ)": 35.1, "PBE0-D3(BJ)": 29.8, "r²SCAN-D4": 28.5}, {"member": "Pt(CH3)2(cod) + CH3 → Pt(CH2)(CH3)(cod) + CH4 (cod is 1,5-cyclooctadiene, C8H12)", "ωB97M-V": 43.2, "PW6B95-D3(BJ)": 32.7, "PBE0-D3(BJ)": 27.0, "r²SCAN-D4": 26.7}, {"member": "Pt(CH3)2(cod) + CH3 → Pt(cyclo[CH2CH2CHCHCH2CHCHCH])(CH3)2 + CH4 (cod is 1,5-cyclooctadiene, C8H12)", "ωB97M-V": 34.2, "PW6B95-D3(BJ)": 22.2, "PBE0-D3(BJ)": 17.5, "r²SCAN-D4": 15.1}, {"member": "Pt(CH3)3Cp + CH3 → Pt(CH2)(CH3)2Cp + CH4 (Cp is cyclopentadienyl, C5H5)", "ωB97M-V": 46.0, "PW6B95-D3(BJ)": 35.5, "PBE0-D3(BJ)": 30.5, "r²SCAN-D4": 30.6}, {"member": "Pt(MeCp)(CH3)3 + CH3 → Pt(MeCp)(CH2)(CH3)2 + CH4 (MeCp is methylcyclopentadienyl, C6H7)", "ωB97M-V": 44.8, "PW6B95-D3(BJ)": 34.2, "PBE0-D3(BJ)": 29.5, "r²SCAN-D4": 29.3}, {"member": "Pt(MeCp)(CH3)3 + CH3 → Pt(cyclo[C(CH2)CHCHCHCH])(CH3)3 + CH4 (MeCp is methylcyclopentadienyl, C6H7)", "ωB97M-V": 42.7, "PW6B95-D3(BJ)": 30.9, "PBE0-D3(BJ)": 25.7, "r²SCAN-D4": 23.9}, {"member": "Pt(acac)2 + CH3 → Pt(CH3C(O)CHC(CH2)O)(acac) + CH4 (acac is acetylacetonate, C5H7O2)", "ωB97M-V": 39.9, "PW6B95-D3(BJ)": 28.3, "PBE0-D3(BJ)": 22.9, "r²SCAN-D4": 20.9}, {"member": "Rh(C2H4)2(acac) + CH3 → Rh(CH3C(O)CHC(CH2)O)(C2H4)2 + CH4 (acac is acetylacetonate, C5H7O2)", "ωB97M-V": 40.4, "PW6B95-D3(BJ)": 28.8, "PBE0-D3(BJ)": 23.5, "r²SCAN-D4": 21.6}, {"member": "Rh(EtCp)(CO)2 + CH3 → Rh(cyclo[C(CH2CH2)CHCHCHCH])(CO)2 + CH4 (EtCp is ethylcyclopentadienyl, C7H9)", "ωB97M-V": 53.7, "PW6B95-D3(BJ)": 43.9, "PBE0-D3(BJ)": 39.0, "r²SCAN-D4": 39.5}, {"member": "Rh(EtCp)(CO)2 + CH3 → Rh(cyclo[C(CHCH3)CHCHCHCH])(CO)2 + CH4 (EtCp is ethylcyclopentadienyl, C7H9)", "ωB97M-V": 37.2, "PW6B95-D3(BJ)": 25.3, "PBE0-D3(BJ)": 20.3, "r²SCAN-D4": 18.3}, {"member": "Rh(EtCp)(chd) + CH3 → Rh(cyclo[C(CH2CH2)CHCHCHCH])(chd) + CH4 (EtCp is ethylcyclopentadienyl, C7H9) (chd is 1,3-cyclohexadiene, C6H8)", "ωB97M-V": 53.7, "PW6B95-D3(BJ)": 42.5, "PBE0-D3(BJ)": 39.9, "r²SCAN-D4": 40.2}, {"member": "Rh(EtCp)(chd) + CH3 → Rh(cyclo[C(CHCH3)CHCHCHCH])(chd) + CH4 (EtCp is ethylcyclopentadienyl, C7H9) (chd is 1,3-cyclohexadiene, C6H8)", "ωB97M-V": 37.1, "PW6B95-D3(BJ)": 25.2, "PBE0-D3(BJ)": 20.2, "r²SCAN-D4": 17.7}, {"member": "Rh(EtCp)(chd) + CH3 → Rh(cyclo[CH2CHCHCHCHCH])(EtCp) + CH4 (EtCp is ethylcyclopentadienyl, C7H9) (chd is 1,3-cyclohexadiene, C6H8)", "ωB97M-V": 31.2, "PW6B95-D3(BJ)": 18.9, "PBE0-D3(BJ)": 14.2, "r²SCAN-D4": 11.4}, {"member": "Rh(EtCp)(cod) + CH3 → Rh(cyclo[C(CH2CH2)CHCHCHCH])(cod) + CH4 (EtCp is ethylcyclopentadienyl, C7H9) (cod is 1,5-cyclooctadiene, C8H12)", "ωB97M-V": 53.5, "PW6B95-D3(BJ)": 43.8, "PBE0-D3(BJ)": 39.4, "r²SCAN-D4": 40.4}, {"member": "Rh(EtCp)(cod) + CH3 → Rh(cyclo[C(CHCH3)CHCHCHCH])(cod) + CH4 (EtCp is ethylcyclopentadienyl, C7H9) (cod is 1,5-cyclooctadiene, C8H12)", "ωB97M-V": 38.8, "PW6B95-D3(BJ)": 27.7, "PBE0-D3(BJ)": 22.6, "r²SCAN-D4": 21.6}, {"member": "Rh(EtCp)(cod) + CH3 → Rh(cyclo[CH2CH2CHCHCH2CHCHCH])(EtCp) + CH4 (EtCp is ethylcyclopentadienyl, C7H9) (cod is 1,5-cyclooctadiene, C8H12)", "ωB97M-V": 34.4, "PW6B95-D3(BJ)": 21.7, "PBE0-D3(BJ)": 17.3, "r²SCAN-D4": 14.9}, {"member": "Rh(Me-amd)(CO)2 + CH3 → Rh(CH3NC(CH2)NCH3)(CO)2 + CH4 (Me-amd is N,N'-dimethylacetamidinate, C4H9N2)", "ωB97M-V": 40.1, "PW6B95-D3(BJ)": 29.9, "PBE0-D3(BJ)": 24.7, "r²SCAN-D4": 22.5}, {"member": "Rh(Me-amd)(CO)2 + CH3 → Rh(CH3NC(CH3)NCH2)(CO)2 + CH4 (Me-amd is N,N'-dimethylacetamidinate, C4H9N2)", "ωB97M-V": 31.6, "PW6B95-D3(BJ)": 18.7, "PBE0-D3(BJ)": 13.9, "r²SCAN-D4": 12.7}, {"member": "Rh(MeCp)(chd) + CH3 → Rh(cyclo[C(CH2)CHCHCHCH])(chd) + CH4 (MeCp is methylcyclopentadienyl, C6H7) (chd is 1,3-cyclohexadiene, C6H8)", "ωB97M-V": 44.4, "PW6B95-D3(BJ)": 30.9, "PBE0-D3(BJ)": 27.8, "r²SCAN-D4": 27.1}, {"member": "Rh(MeCp)(chd) + CH3 → Rh(cyclo[CH2CHCHCHCHCH])(MeCp) + CH4 (MeCp is methylcyclopentadienyl, C6H7) (chd is 1,3-cyclohexadiene, C6H8)", "ωB97M-V": 31.6, "PW6B95-D3(BJ)": 19.4, "PBE0-D3(BJ)": 14.5, "r²SCAN-D4": 11.8}, {"member": "Rh(acac)(cod) + CH3 → Rh(CH3C(O)CHC(CH2)O)(cod) + CH4 (acac is acetylacetonate, C5H7O2) (cod is 1,5-cyclooctadiene, C8H12)", "ωB97M-V": 40.6, "PW6B95-D3(BJ)": 29.2, "PBE0-D3(BJ)": 23.7, "r²SCAN-D4": 21.8}, {"member": "Rh(acac)(cod) + CH3 → Rh(cyclo[CH2CH2CHCHCH2CHCHCH])(acac) + CH4 (acac is acetylacetonate, C5H7O2) (cod is 1,5-cyclooctadiene, C8H12)", "ωB97M-V": 34.5, "PW6B95-D3(BJ)": 22.5, "PBE0-D3(BJ)": 17.8, "r²SCAN-D4": 15.3}, {"member": "Rh(acac)3 + CH3 → Rh(CH3C(O)CHC(CH2)O)(acac)2 + CH4 (acac is acetylacetonate, C5H7O2)", "ωB97M-V": 37.6, "PW6B95-D3(BJ)": 26.7, "PBE0-D3(BJ)": 21.6, "r²SCAN-D4": 20.1}, {"member": "Rh(cod)Cp + CH3 → Rh(cyclo[CH2CH2CHCHCH2CHCHCH])Cp + CH4 (cod is 1,5-cyclooctadiene, C8H12) (Cp is cyclopentadienyl, C5H5)", "ωB97M-V": 34.9, "PW6B95-D3(BJ)": 22.4, "PBE0-D3(BJ)": 17.9, "r²SCAN-D4": 15.5}, {"member": "Ru(C2H5)Cp(CO)2 + CH3 → Ru(C2H4)Cp(CO)2 + CH4 (Cp is cyclopentadienyl, C5H5)", "ωB97M-V": 42.8, "PW6B95-D3(BJ)": 30.3, "PBE0-D3(BJ)": 25.4, "r²SCAN-D4": 23.8}, {"member": "Ru(C2H5)Cp(CO)2 + CH3 → Ru(CH3CH)Cp(CO)2 + CH4 (Cp is cyclopentadienyl, C5H5)", "ωB97M-V": 35.8, "PW6B95-D3(BJ)": 26.2, "PBE0-D3(BJ)": 21.1, "r²SCAN-D4": 21.1}, {"member": "Ru(C6H6)(chd) + CH3 → Ru(cyclo[CH2CHCHCHCHCH])(C6H6) + CH4 (chd is 1,3-cyclohexadiene, C6H8) (C6H6 is benzene, C6H6)", "ωB97M-V": 33.1, "PW6B95-D3(BJ)": 22.2, "PBE0-D3(BJ)": 18.3, "r²SCAN-D4": 18.0}, {"member": "Ru(CH2CHCH2)2(cod) + CH3 → Ru(cyclo[CH2CH2CHCHCH2CHCHCH])(CH2CHCH2)2 + CH4 (cod is 1,5-cyclooctadiene, C8H12)", "ωB97M-V": 34.8, "PW6B95-D3(BJ)": 23.1, "PBE0-D3(BJ)": 18.6, "r²SCAN-D4": 16.6}, {"member": "Ru(CH2CHCHCH2)(PhEt) + CH3 → Ru(cyclo[C(CH2CH2)CHCHCHCHCH])(CH2CHCHCH2) + CH4 (PhEt is ethylbenzene, C8H10)", "ωB97M-V": 54.5, "PW6B95-D3(BJ)": 43.0, "PBE0-D3(BJ)": 41.3, "r²SCAN-D4": 42.8}, {"member": "Ru(CH2CHCHCH2)(PhEt) + CH3 → Ru(cyclo[C(CHCH3)CHCHCHCHCH])(CH2CHCHCH2) + CH4 (PhEt is ethylbenzene, C8H10)", "ωB97M-V": 38.2, "PW6B95-D3(BJ)": 27.0, "PBE0-D3(BJ)": 23.8, "r²SCAN-D4": 22.7}, {"member": "Ru(CH3)Cp(CO)2 + CH3 → Ru(CH2)Cp(CO)2 + CH4 (Cp is cyclopentadienyl, C5H5)", "ωB97M-V": 44.2, "PW6B95-D3(BJ)": 34.5, "PBE0-D3(BJ)": 29.8, "r²SCAN-D4": 30.1}, {"member": "Ru(EtCp)(dmpd) + CH3 → Ru(CH3C(CH2)CHC(CH2)CH2)(EtCp) + CH4 (dmpd is 2,4-dimethylpentadienyl, C7H11) (EtCp is ethylcyclopentadienyl, C7H9)", "ωB97M-V": 44.8, "PW6B95-D3(BJ)": 31.5, "PBE0-D3(BJ)": 27.4, "r²SCAN-D4": 25.5}, {"member": "Ru(EtCp)(dmpd) + CH3 → Ru(cyclo[C(CH2CH2)CHCHCHCH])(dmpd) + CH4 (dmpd is 2,4-dimethylpentadienyl, C7H11) (EtCp is ethylcyclopentadienyl, C7H9)", "ωB97M-V": 53.0, "PW6B95-D3(BJ)": 42.7, "PBE0-D3(BJ)": 39.1, "r²SCAN-D4": 39.4}, {"member": "Ru(EtCp)(dmpd) + CH3 → Ru(cyclo[C(CHCH3)CHCHCHCH])(dmpd) + CH4 (dmpd is 2,4-dimethylpentadienyl, C7H11) (EtCp is ethylcyclopentadienyl, C7H9)", "ωB97M-V": 38.1, "PW6B95-D3(BJ)": 26.8, "PBE0-D3(BJ)": 23.4, "r²SCAN-D4": 21.9}, {"member": "Ru(EtCp)2 + CH3 → Ru(cyclo[C(CH2CH2)CHCHCHCH])(EtCp) + CH4 (EtCp is ethylcyclopentadienyl, C7H9)", "ωB97M-V": 53.8, "PW6B95-D3(BJ)": 43.2, "PBE0-D3(BJ)": 39.7, "r²SCAN-D4": 40.4}, {"member": "Ru(EtCp)2 + CH3 → Ru(cyclo[C(CHCH3)CHCHCHCH])(EtCp) + CH4 (EtCp is ethylcyclopentadienyl, C7H9)", "ωB97M-V": 40.7, "PW6B95-D3(BJ)": 29.0, "PBE0-D3(BJ)": 25.3, "r²SCAN-D4": 24.4}, {"member": "Ru(Me-amd)2(CO)2 + CH3 → Ru(CH3NC(CH2)NCH3)(Me-amd)(CO)2 + CH4 (Me-amd is N,N'-dimethylacetamidinate, C4H9N2)", "ωB97M-V": 42.5, "PW6B95-D3(BJ)": 31.7, "PBE0-D3(BJ)": 26.4, "r²SCAN-D4": 23.5}, {"member": "Ru(Me-amd)2(CO)2 + CH3 → Ru(CH3NC(CH3)NCH2)(Me-amd)(CO)2 + CH4 (Me-amd is N,N'-dimethylacetamidinate, C4H9N2)", "ωB97M-V": 30.3, "PW6B95-D3(BJ)": 16.4, "PBE0-D3(BJ)": 11.5, "r²SCAN-D4": 10.4}, {"member": "Ru(MeCp)2 + CH3 → Ru(cyclo[C(CH2)CHCHCHCH])(MeCp) + CH4 (MeCp is methylcyclopentadienyl, C6H7)", "ωB97M-V": 43.3, "PW6B95-D3(BJ)": 31.0, "PBE0-D3(BJ)": 26.0, "r²SCAN-D4": 23.7}, {"member": "Ru(PhEt)(chd) + CH3 → Ru(cyclo[C(CH2CH2)CHCHCHCHCH])(chd) + CH4 (PhEt is ethylbenzene, C8H10) (chd is 1,3-cyclohexadiene, C6H8)", "ωB97M-V": 54.7, "PW6B95-D3(BJ)": 44.6, "PBE0-D3(BJ)": 39.2, "r²SCAN-D4": 39.1}, {"member": "Ru(PhEt)(chd) + CH3 → Ru(cyclo[C(CHCH3)CHCHCHCHCH])(chd) + CH4 (PhEt is ethylbenzene, C8H10) (chd is 1,3-cyclohexadiene, C6H8)", "ωB97M-V": 39.8, "PW6B95-D3(BJ)": 27.8, "PBE0-D3(BJ)": 24.4, "r²SCAN-D4": 23.4}, {"member": "Ru(PhEt)(chd) + CH3 → Ru(cyclo[CH2CHCHCHCHCH])(PhEt) + CH4 (PhEt is ethylbenzene, C8H10) (chd is 1,3-cyclohexadiene, C6H8)", "ωB97M-V": 31.9, "PW6B95-D3(BJ)": 19.2, "PBE0-D3(BJ)": 18.0, "r²SCAN-D4": 18.1}, {"member": "Ru(acac)2(CO)2 + CH3 → Ru(CH3C(O)CHC(CH2)O)(acac)(CO)2 + CH4 (acac is acetylacetonate, C5H7O2)", "ωB97M-V": 37.2, "PW6B95-D3(BJ)": 26.4, "PBE0-D3(BJ)": 21.1, "r²SCAN-D4": 19.6}, {"member": "Ru(acac)3 + CH3 → Ru(CH3C(O)CHC(CH2)O)(acac)2 + CH4 (acac is acetylacetonate, C5H7O2) (Ru(CH3C(O)CHC(CH2)O)(acac)2 as a triplet)", "ωB97M-V": 35.7, "PW6B95-D3(BJ)": 24.1, "PBE0-D3(BJ)": 18.5, "r²SCAN-D4": 15.6}, {"member": "Ru(chd)(CO)3 + CH3 → Ru(cyclo[CH2CHCHCHCHCH])(CO)3 + CH4 (chd is 1,3-cyclohexadiene, C6H8)", "ωB97M-V": 33.5, "PW6B95-D3(BJ)": 22.3, "PBE0-D3(BJ)": 17.1, "r²SCAN-D4": 15.2}, {"member": "Ru(cod)(CO)3 + CH3 → Ru(cyclo[CH2CH2CHCHCH2CHCHCH])(CO)3 + CH4 (cod is 1,5-cyclooctadiene, C8H12)", "ωB97M-V": 33.1, "PW6B95-D3(BJ)": 20.0, "PBE0-D3(BJ)": 15.6, "r²SCAN-D4": 12.9}, {"member": "Ru(cymene)(chd) + CH3 → Ru(cyclo[C(C(CH3)2)CHCHC(CH3)CHCH])(chd) + CH4 (cymene is p-cymene, C10H14) (chd is 1,3-cyclohexadiene, C6H8)", "ωB97M-V": 30.5, "PW6B95-D3(BJ)": 19.3, "PBE0-D3(BJ)": 15.4, "r²SCAN-D4": 13.4}, {"member": "Ru(cymene)(chd) + CH3 → Ru(cyclo[C(CH(CH2)(CH3))CHCHC(CH3)CHCH])(chd) + CH4 (cymene is p-cymene, C10H14) (chd is 1,3-cyclohexadiene, C6H8)", "ωB97M-V": 54.8, "PW6B95-D3(BJ)": 44.4, "PBE0-D3(BJ)": 39.1, "r²SCAN-D4": 38.4}, {"member": "Ru(cymene)(chd) + CH3 → Ru(cyclo[C(CH(CH3)2)CHCHC(CH2)CHCH])(chd) + CH4 (cymene is p-cymene, C10H14) (chd is 1,3-cyclohexadiene, C6H8)", "ωB97M-V": 43.4, "PW6B95-D3(BJ)": 31.5, "PBE0-D3(BJ)": 28.3, "r²SCAN-D4": 27.1}, {"member": "Ru(cymene)(chd) + CH3 → Ru(cyclo[CH2CHCHCHCHCH])(cymene) + CH4 (cymene is p-cymene, C10H14) (chd is 1,3-cyclohexadiene, C6H8)", "ωB97M-V": 31.8, "PW6B95-D3(BJ)": 20.2, "PBE0-D3(BJ)": 17.4, "r²SCAN-D4": 16.3}, {"member": "Ru(cymene)(tmm) + CH3 → Ru(cyclo[C(C(CH3)2)CHCHC(CH3)CHCH])(tmm) + CH4 (tmm is trimethylenemethane, C4H6) (cymene is p-cymene, C10H14)", "ωB97M-V": 32.2, "PW6B95-D3(BJ)": 20.9, "PBE0-D3(BJ)": 17.7, "r²SCAN-D4": 16.5}, {"member": "Ru(cymene)(tmm) + CH3 → Ru(cyclo[C(CH(CH2)(CH3))CHCHC(CH3)CHCH])(tmm) + CH4 (tmm is trimethylenemethane, C4H6) (cymene is p-cymene, C10H14)", "ωB97M-V": 53.6, "PW6B95-D3(BJ)": 43.3, "PBE0-D3(BJ)": 38.5, "r²SCAN-D4": 38.0}, {"member": "Ru(cymene)(tmm) + CH3 → Ru(cyclo[C(CH(CH3)2)CHCHC(CH2)CHCH])(tmm) + CH4 (tmm is trimethylenemethane, C4H6) (cymene is p-cymene, C10H14)", "ωB97M-V": 46.4, "PW6B95-D3(BJ)": 34.5, "PBE0-D3(BJ)": 31.7, "r²SCAN-D4": 31.1}, {"member": "Ru(dmbd)(CO)3 + CH3 → Ru(CH3C(CH2)C(CH2)CH2)(CO)3 + CH4 (dmbd is 2,3-dimethylbutadiene, C6H10)", "ωB97M-V": 43.3, "PW6B95-D3(BJ)": 32.1, "PBE0-D3(BJ)": 28.7, "r²SCAN-D4": 26.7}, {"member": "Ru(dmpd)2 + CH3 → Ru(CH3C(CH2)CHC(CH2)CH2)(dmpd) + CH4 (dmpd is 2,4-dimethylpentadienyl, C7H11)", "ωB97M-V": 42.8, "PW6B95-D3(BJ)": 30.9, "PBE0-D3(BJ)": 25.7, "r²SCAN-D4": 23.4}, {"member": "Sb(N(CH3)2)3 + CH3 → Sb(CH3NCH2)(N(CH3)2)2 + CH4", "ωB97M-V": 32.8, "PW6B95-D3(BJ)": 20.1, "PBE0-D3(BJ)": 15.9, "r²SCAN-D4": 14.9}, {"member": "Sc(Me-amd)3 + CH3 → Sc(CH3NC(CH2)NCH3)(Me-amd)2 + CH4 (Me-amd is N,N'-dimethylacetamidinate, C4H9N2)", "ωB97M-V": 36.9, "PW6B95-D3(BJ)": 27.9, "PBE0-D3(BJ)": 22.3, "r²SCAN-D4": 21.2}, {"member": "Sc(Me-amd)3 + CH3 → Sc(CH3NC(CH3)NCH2)(Me-amd)2 + CH4 (Me-amd is N,N'-dimethylacetamidinate, C4H9N2)", "ωB97M-V": 25.3, "PW6B95-D3(BJ)": 11.0, "PBE0-D3(BJ)": 7.5, "r²SCAN-D4": 7.0}, {"member": "Sc(Me-amd)Cp2 + CH3 → Sc(CH3NC(CH2)NCH3)Cp2 + CH4 (Me-amd is N,N'-dimethylacetamidinate, C4H9N2) (Cp is cyclopentadienyl, C5H5)", "ωB97M-V": 39.9, "PW6B95-D3(BJ)": 28.8, "PBE0-D3(BJ)": 24.8, "r²SCAN-D4": 23.3}, {"member": "Sc(Me-amd)Cp2 + CH3 → Sc(CH3NC(CH3)NCH2)Cp2 + CH4 (Me-amd is N,N'-dimethylacetamidinate, C4H9N2) (Cp is cyclopentadienyl, C5H5)", "ωB97M-V": 29.1, "PW6B95-D3(BJ)": 15.2, "PBE0-D3(BJ)": 11.4, "r²SCAN-D4": 9.8}, {"member": "Sc(MeCp)3 + CH3 → Sc(cyclo[C(CH2)CHCHCHCH])(MeCp)2 + CH4 (MeCp is methylcyclopentadienyl, C6H7)", "ωB97M-V": 37.9, "PW6B95-D3(BJ)": 25.6, "PBE0-D3(BJ)": 21.7, "r²SCAN-D4": 19.9}, {"member": "Sc(N(CH3)2)3 + CH3 → Sc(CH3NCH2)(N(CH3)2)2 + CH4", "ωB97M-V": 7.9, "PW6B95-D3(BJ)": -9.8, "PBE0-D3(BJ)": -11.7, "r²SCAN-D4": -20.6}, {"member": "Sc(acac)3 + CH3 → Sc(CH3C(O)CHC(CH2)O)(acac)2 + CH4 (acac is acetylacetonate, C5H7O2)", "ωB97M-V": 36.6, "PW6B95-D3(BJ)": 26.5, "PBE0-D3(BJ)": 20.1, "r²SCAN-D4": 18.6}, {"member": "Si(CH3)3(N(CH3)2) + CH3 → Si(CH2)(CH3)2(N(CH3)2) + CH4", "ωB97M-V": 50.2, "PW6B95-D3(BJ)": 39.6, "PBE0-D3(BJ)": 34.8, "r²SCAN-D4": 34.6}, {"member": "Si(CH3)3(N(CH3)2) + CH3 → Si(CH3)3(N(CH2)(CH3)) + CH4", "ωB97M-V": 33.4, "PW6B95-D3(BJ)": 20.8, "PBE0-D3(BJ)": 16.2, "r²SCAN-D4": 15.3}, {"member": "Si(CH3)4 + CH3 → Si(CH2)(CH3)3 + CH4", "ωB97M-V": 51.4, "PW6B95-D3(BJ)": 41.0, "PBE0-D3(BJ)": 36.3, "r²SCAN-D4": 37.1}, {"member": "Si(OCH3)4 + CH3 → Si(OCH2)(OCH3)3 + CH4", "ωB97M-V": 43.5, "PW6B95-D3(BJ)": 32.6, "PBE0-D3(BJ)": 27.8, "r²SCAN-D4": 27.7}, {"member": "SiCl(CH3)3 + CH3 → SiCl(CH2)(CH3)2 + CH4", "ωB97M-V": 50.9, "PW6B95-D3(BJ)": 40.8, "PBE0-D3(BJ)": 36.1, "r²SCAN-D4": 36.8}, {"member": "SiH(CH3)3 + CH3 → SiH(CH2)(CH3)2 + CH4", "ωB97M-V": 51.2, "PW6B95-D3(BJ)": 41.0, "PBE0-D3(BJ)": 36.1, "r²SCAN-D4": 36.9}, {"member": "SiH(N(CH3)2)3 + CH3 → SiH(N(CH2)(CH3))(N(CH3)2)2 + CH4", "ωB97M-V": 32.8, "PW6B95-D3(BJ)": 17.7, "PBE0-D3(BJ)": 16.0, "r²SCAN-D4": 15.1}, {"member": "SiH3N(CH3)2 + CH3 → SiH3N(CH2)(CH3) + CH4", "ωB97M-V": 36.9, "PW6B95-D3(BJ)": 25.1, "PBE0-D3(BJ)": 20.0, "r²SCAN-D4": 19.3}, {"member": "Sn(CH3)4 + CH3 → Sn(CH2)(CH3)3 + CH4", "ωB97M-V": 53.9, "PW6B95-D3(BJ)": 43.7, "PBE0-D3(BJ)": 38.7, "r²SCAN-D4": 39.7}, {"member": "Sn(N(CH3)2)4 + CH3 → Sn(CH3NCH2)(N(CH3)2)3 + CH4", "ωB97M-V": 30.1, "PW6B95-D3(BJ)": 17.3, "PBE0-D3(BJ)": 13.3, "r²SCAN-D4": 12.5}, {"member": "Ta((CH3)3CN)(N(CH3)2)3 + CH3 → Ta((CH3)3CN)(CH3NCH2)(N(CH3)2)2 + CH4", "ωB97M-V": 34.5, "PW6B95-D3(BJ)": 22.0, "PBE0-D3(BJ)": 17.9, "r²SCAN-D4": 17.3}, {"member": "Ta((CH3)3CN)(N(CH3)2)3 + CH3 → Ta(CH3C(CH2)(CH3)N)(N(CH3)2)3 + CH4", "ωB97M-V": 53.3, "PW6B95-D3(BJ)": 44.3, "PBE0-D3(BJ)": 39.2, "r²SCAN-D4": 39.3}, {"member": "Ta(CH3)3Cl2 + CH3 → Ta(CH2)(CH3)2Cl2 + CH4", "ωB97M-V": 38.7, "PW6B95-D3(BJ)": 27.6, "PBE0-D3(BJ)": 23.6, "r²SCAN-D4": 24.1}, {"member": "Ta(CH3O)5 + CH3 → Ta(CH3O)4(HCHO) + CH4", "ωB97M-V": 38.3, "PW6B95-D3(BJ)": 26.6, "PBE0-D3(BJ)": 23.3, "r²SCAN-D4": 22.6}, {"member": "Ta(N(CH3)2)5 + CH3 → Ta(CH3NCH2)(N(CH3)2)4 + CH4", "ωB97M-V": 31.5, "PW6B95-D3(BJ)": 18.4, "PBE0-D3(BJ)": 14.1, "r²SCAN-D4": 11.8}, {"member": "Ti(CH3)2Cp2 + CH3 → Ti(CH2)(CH3)Cp2 + CH4 (Cp is cyclopentadienyl, C5H5)", "ωB97M-V": 41.3, "PW6B95-D3(BJ)": 28.9, "PBE0-D3(BJ)": 24.9, "r²SCAN-D4": 21.8}, {"member": "Ti(CH3)Cl3 + CH3 → Ti(CH2)Cl3 + CH4", "ωB97M-V": 35.9, "PW6B95-D3(BJ)": 22.7, "PBE0-D3(BJ)": 17.9, "r²SCAN-D4": 16.3}, {"member": "Ti(CH3CH(CH3)O)4 + CH3 → Ti(CH3CH(CH2)O)(CH3CH(CH3)O)3 + CH4", "ωB97M-V": 50.5, "PW6B95-D3(BJ)": 41.9, "PBE0-D3(BJ)": 36.0, "r²SCAN-D4": 37.0}, {"member": "Ti(CH3CH(CH3)O)4 + CH3 → Ti(CH3CH(CH3)O)3(CH3C(CH3)O) + CH4", "ωB97M-V": 26.8, "PW6B95-D3(BJ)": 15.4, "PBE0-D3(BJ)": 9.3, "r²SCAN-D4": 8.1}, {"member": "Ti(N(CH3)2)2Cl2 + CH3 → Ti(CH3NCH2)(N(CH3)2)Cl2 + CH4", "ωB97M-V": 34.0, "PW6B95-D3(BJ)": 19.9, "PBE0-D3(BJ)": 15.8, "r²SCAN-D4": 13.7}, {"member": "Ti(N(CH3)2)3Cp + CH3 → Ti(CH3NCH2)(N(CH3)2)2Cp + CH4 (Cp is cyclopentadienyl, C5H5)", "ωB97M-V": 28.2, "PW6B95-D3(BJ)": 13.1, "PBE0-D3(BJ)": 10.5, "r²SCAN-D4": 9.3}, {"member": "Ti(N(CH3)2)4 + CH3 → Ti(CH3NCH2)(N(CH3)2)3 + CH4", "ωB97M-V": 32.5, "PW6B95-D3(BJ)": 19.1, "PBE0-D3(BJ)": 14.7, "r²SCAN-D4": 13.6}, {"member": "V(N(CH3)2)4 + CH3 → V(CH3NCH2)(N(CH3)2)3 + CH4 (V(CH3NCH2)(N(CH3)2)3 as a triplet)", "note": "Its own record has doubts.", "ωB97M-V": 29.4, "PW6B95-D3(BJ)": 15.8, "PBE0-D3(BJ)": 11.8, "r²SCAN-D4": 10.0}, {"member": "W((CH3)3CN)2(N(CH3)2)2 + CH3 → W((CH3)3CN)2(CH3NCH2)(N(CH3)2) + CH4", "ωB97M-V": 32.5, "PW6B95-D3(BJ)": 19.7, "PBE0-D3(BJ)": 16.1, "r²SCAN-D4": 15.2}, {"member": "W((CH3)3CN)2(N(CH3)2)2 + CH3 → W(CH3C(CH2)(CH3)N)((CH3)3CN)(N(CH3)2)2 + CH4", "ωB97M-V": 47.6, "PW6B95-D3(BJ)": 38.2, "PBE0-D3(BJ)": 34.4, "r²SCAN-D4": 34.7}, {"member": "W(CH3)6 + CH3 → W(CH2)(CH3)5 + CH4", "note": "Its own record has doubts.", "ωB97M-V": 34.0, "PW6B95-D3(BJ)": 20.1, "PBE0-D3(BJ)": 16.4, "r²SCAN-D4": 14.9}, {"member": "Zn(C2H5)2 + CH3 → Zn(C2H4)(C2H5) + CH4", "ωB97M-V": 42.6, "PW6B95-D3(BJ)": 30.5, "PBE0-D3(BJ)": 25.6, "r²SCAN-D4": 24.9}, {"member": "Zn(C2H5)2 + CH3 → Zn(CH3CH)(C2H5) + CH4", "ωB97M-V": 41.8, "PW6B95-D3(BJ)": 31.3, "PBE0-D3(BJ)": 25.9, "r²SCAN-D4": 25.4}, {"member": "Zn(CH3)2 + CH3 → Zn(CH2)(CH3) + CH4", "ωB97M-V": 52.2, "PW6B95-D3(BJ)": 41.5, "PBE0-D3(BJ)": 36.6, "r²SCAN-D4": 36.7}, {"member": "Zr(N(CH3)2)4 + CH3 → Zr(CH3NCH2)(N(CH3)2)3 + CH4", "ωB97M-V": 32.5, "PW6B95-D3(BJ)": 19.6, "PBE0-D3(BJ)": 15.1, "r²SCAN-D4": 13.8}], "agreement": {"margin": 4.0, "all methods": {"on_each_member's_sign": {"agree": 172, "disagree": 2, "too_close_to_tell": 3}, "on_each_pair's_order": {"agree": 10588, "disagree": 156, "too_close_to_tell": 4832}}, "PW6B95-D3(BJ) against ωB97M-V": {"on_each_member's_sign": {"agree": 175, "disagree": 1, "too_close_to_tell": 1}, "on_each_pair's_order": {"agree": 11161, "disagree": 1, "too_close_to_tell": 4414}, "mean_difference": -11.7, "mean_absolute_difference_as_percent_of_the_mean_size": 28.6, "mean_absolute_difference_in_changes_between_members_as_percent_of_their_mean_size": 14.4}, "PBE0-D3(BJ) against ωB97M-V": {"on_each_member's_sign": {"agree": 174, "disagree": 1, "too_close_to_tell": 2}, "on_each_pair's_order": {"agree": 11121, "disagree": 4, "too_close_to_tell": 4451}, "mean_difference": -16.2, "mean_absolute_difference_as_percent_of_the_mean_size": 39.5, "mean_absolute_difference_in_changes_between_members_as_percent_of_their_mean_size": 14.9}, "r²SCAN-D4 against ωB97M-V": {"on_each_member's_sign": {"agree": 172, "disagree": 2, "too_close_to_tell": 3}, "on_each_pair's_order": {"agree": 10713, "disagree": 153, "too_close_to_tell": 4710}, "mean_difference": -18.4, "mean_absolute_difference_as_percent_of_the_mean_size": 44.9, "mean_absolute_difference_in_changes_between_members_as_percent_of_their_mean_size": 38.9}}}]}